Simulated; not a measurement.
{"series": "Thermal ALD on Rh(211) with O3", "what_changes": "the metal's precursor", "about": "These values are gathered from the members' own records, and the series may have further members that aren't given here. A pair of members is compared in the methods that have both. The methods disagree on it if two put it in opposite orders, each by more than any stated margin, and it's otherwise too close to tell if one is within that margin. Signs are counted likewise. A percentage is null where the mean size is within the margin. Agreement between methods doesn't show that they're right.", "quantities": [{"quantity": "the lowest temperature at which the film grows, limited or not, in K", "methods_and_checks": ["Our own mean-field simulations of thermal ALD on one face of the film, every 25 °C from 50 to 650 °C, with rate constants from plane-wave DFT: rev-vdW-DF2's structures and vibrations, and each functional's single points. Doses are 10 Pa of the precursor for 2 s and 100 Pa of each co-reactant for 10 s. optB88-vdW is close kin to rev-vdW-DF2, and RPBE has no dispersion, which can give a molecule a false barrier to landing. The model has only the film's own surface and buries free carbon only where a quantity says so, so it can miss the decomposition that ends a real window. It assumes that by-products never return, so that an uphill cycle can run, that a dose of Si or B limits itself, and that just one layer of a compound film can react in a cycle, and mixes freely. It also assumes that H and a co-reactant's own species don't crowd the precursor's, though in DFT's layers they do. Many windows rest on that, so a note gives rev-vdW-DF2's value with shared crowding where it differs. Each cycle has its own list of steps, whose choice can change a carbon-bearing precursor's growth hundreds of times, and decide whether there is any. A full layer can jam, since a step's products need their whole size in it, which can give a false lack of growth. Growth can be very sensitive to those sizes: making one residue 7% smaller cut one cycle's a hundredfold, and giving fragments that differ only in H their own sizes, in place of one, moved some onsets by over 200 K, in several functionals alike. Growth counts as the film's where it's near its composition, the precursor doesn't go on depositing with its residues, and no one foreign solid stays favoured, with over one atom a nm² of its foreign elements on the face, through all the doses (in unlimited growth, the precursor's) of the last cycle, or of most of the last ones where they swing. One usually is after some dose, so a real film may be impure. Growth doesn't count as self-limited where a longer dose of the precursor, or of a co-reactant with Al or Zn, was found to raise the deposit steeply, to several layers. All four functionals put every checked deposition from a halide, a carbonyl or RuO4 too far uphill, by about half of its enthalpy's mean size, so a lack of growth, or etching, may be false even where they agree. This model missed our pass mark against published processes (70% of each outcome right, and temperatures within 50 K, better than guessing their median and 75% in order). So did an earlier version, whose cases guided its changes. It ran at its own doses, on flat faces, and is fitted to no case, but wasn't built blind to any. Growth counted, self-limited or not, at any temperature that the paper tried, unless one foreign solid stayed favoured. The figures are rev-vdW-DF2's. Its new cases are too few for a pass. Of 6 processes that grew the metal, it grew it in 3, but all of those are just old cases with one more dose. In 6 that grew an oxide or a nitride, it grew no metal, but nothing else either. For 7 precursors, its temperatures of decomposition were a mean 219 K from the published ones (42% of the absolute temperature; +162 K with its sign), or 120 K (23%; +40 K) if their carbon can become graphite, against 85 K for guessing their median. Many of the published ones are only upper bounds, and one is disputed. On the old cases, which are no test of the changes, it grew the metal in 19 of the 24 that did (RPBE in 4, and rev-vdW-DF2 in 2 if every adsorbate crowds every other), and wrongly in 3 of the 11 that didn't. It was off by 78 K (16%; +58 K) in 18 lowest reported temperatures of growth, against 47 K for guessing, and by 267 K (50%; +255 K) in 8 of decomposition, or 126 K (24%; +37 K) with graphite, against 86 K. Temperatures outside 50 to 650 °C count as those ends, and without graphite 9 of the 15 precursors didn't decompose below 650 °C. Most of the processes that grew the metal burn the ligands of Ru, Rh or Ir, and none confirms the model's growth from a chloride, or of a silicide or an aluminide. The model also missed our pass mark on published processes for Co, Cu, Ni, Pt, W and four nitrides, with no silicide or aluminide among them. They were listed beforehand, but the model was then changed after runs on closely related cycles, and a few weren't calculated. In rev-vdW-DF2 it grew the metal in 13 of 15 that did (7 if every adsorbate crowds every other, and 4 in RPBE), though two of those were only a Cu precursor's own decomposition. The count stayed at 13 until more of nitrogen's steps were added, which made it 14, but that came after these results had been seen, so the gain is no test. It grew the metal in just 2 of 12 more that had been set aside as poorer tests. It grew a conducting nitride in 2 of 10 that did, and only from 450 °C. Of 28 that gave an oxide, another nitride or nothing, it wrongly grew the conductor in 11 (4 with that crowding), and nothing in 14. With O₂ or O₃ as the only co-reactant, all 12 processes of Co, Cu, Ni and W really gave oxides, but it gave the metal in 7. It was off by a mean 122 K (23% of the absolute temperature; +89 K with its sign) in 11 lowest reported temperatures of growth, most of all on the nitrides, against 79 K for guessing their median. In 11 temperatures of decomposition, many only bounds and none on Cu or Ni, it was off by 264 K (51%; +264 K), or 135 K (26%; +84 K) with graphite, against 66 K. Those figures count as 650 °C the 2 that didn't grow below that, and the 7 that didn't decompose (1 with graphite)."], "members": [{"member": "Rh(C2H4)2(acac)", "note": "None up to 923 K in RPBE. With shared crowding, 698 K. The cycles already deposit from 398 K in r²SCAN+rVV10 (solid RhO2), and only the favouring of that solid keeps this from counting. How much of it would form wasn't calculated. At 250 °C rev-vdW-DF2 favours solid C after Rh(C2H4)2(acac), by 0.89 eV an atom; and RhO2 after O3, by 1.07 eV an atom. The model keeps such atoms on top, for another dose to remove, so a real film may be less pure, or that solid. In the model all sites are alike, and each fragment and top has the best place that was found, so on this face every site can act as the step's edge, and the terraces have no paths of their own. The precursor's carbon has no sink in the model's main runs, so any that stays shuts the face, and limits the growth by assumption. A lack of deposition by the precursor alone, or a window's upper end, is therefore no sign that it's stable. In the other limit, if its carbon can also become graphite with no barrier, which may be too easy, the precursor alone first goes on depositing at 150 °C in rev-vdW-DF2. Only bare C atoms and chains become graphite, so any other fragments can jam the face, and delay that by over 100 K. RhO2 leaves as fast as its vapour pressure in the model allows at 375 to 650 °C in RPBE. That rate is an upper bound, and the pressure can be several powers of ten off, so any etching, onset or end of growth there is unsure. At 75 °C in rev-vdW-DF2 the cycles don't settle, but swing, and their mean is given. Such swings need the model's uniform layer, and may not be real. Up to 400 °C the film is etched as RhO2 in only some functionals (375 to 400 °C in RPBE), so that may be their error. At 375 °C that gas's vapour pressure is about 1e-17 Pa in rev-vdW-DF2, 1e-23 Pa in r²SCAN+rVV10, 1e-18 Pa in optB88-vdW and 1e-5 Pa in RPBE. In rev-vdW-DF2 at 50 to 225 and 325 to 650 °C the cycles leave over 1.5 units of adsorbed oxide on each nm². It's crowded by its footprint, a rough rule on which the growth can depend strongly. Near or below the simulated amounts of C* and O*, DFT's layers rebuild the face or react, so their saturation is unsure, and a real face may go on reacting.", "rev-vdW-DF2": 348.0, "r²SCAN+rVV10": 423.0, "optB88-vdW": 348.0}, {"member": "Rh(C2H4)2Cp", "note": "With shared crowding, 673 K. At 275 °C rev-vdW-DF2 favours solid C after Rh(C2H4)2Cp, by 0.98 eV an atom; and RhO2 after O3, by 1.03 eV an atom. The model keeps such atoms on top, for another dose to remove, so a real film may be less pure, or that solid. In the model all sites are alike, and each fragment and top has the best place that was found, so on this face every site can act as the step's edge, and the terraces have no paths of their own. As the precursor lands, a ligand already lets go of much of its hold on the metal, so its binding includes that, and its first barriers aren't those of the whole molecule. Whether a search finds such a form is partly chance, and can make similar precursors' binding differ by over 2 eV. The precursor's carbon has no sink in the model's main runs, so any that stays shuts the face, and limits the growth by assumption. A lack of deposition by the precursor alone, or a window's upper end, is therefore no sign that it's stable. In the other limit, if its carbon can also become graphite with no barrier, which may be too easy, the precursor alone first goes on depositing at 325 °C in rev-vdW-DF2. Only bare C atoms and chains become graphite, so any other fragments can jam the face, and delay that by over 100 K. RhO2 leaves as fast as its vapour pressure in the model allows at 375 to 650 °C in RPBE. That rate is an upper bound, and the pressure can be several powers of ten off, so any etching, onset or end of growth there is unsure. At 150 °C in rev-vdW-DF2; 175 to 200 °C in r²SCAN+rVV10; 175 °C in optB88-vdW the cycles don't settle, but swing, and their mean is given. Such swings need the model's uniform layer, and may not be real. Up to 400 °C the film is etched as RhO2 in only some functionals (400 °C in RPBE), so that may be their error. At 400 °C that gas's vapour pressure is about 1e-16 Pa in rev-vdW-DF2, 1e-21 Pa in r²SCAN+rVV10, 1e-17 Pa in optB88-vdW and 1e-4 Pa in RPBE. In rev-vdW-DF2 at 50 to 100, 150 to 225 and 325 to 650 °C the cycles leave over 1.5 units of adsorbed oxide on each nm². It's crowded by its footprint, a rough rule on which the growth can depend strongly. Near or below the simulated amounts of O*, DFT's layers rebuild the face or react, so their saturation is unsure, and a real face may go on reacting.", "rev-vdW-DF2": 423.0, "RPBE": 473.0}, {"member": "Rh(CH2CHCH2)(CO)2", "note": "With shared crowding, none. At 300 °C rev-vdW-DF2 favours solid C after Rh(CH2CHCH2)(CO)2, by 1.19 eV an atom; and RhO2 after O3, by 0.99 eV an atom. The model keeps such atoms on top, for another dose to remove, so a real film may be less pure, or that solid. In the model all sites are alike, and each fragment and top has the best place that was found, so on this face every site can act as the step's edge, and the terraces have no paths of their own. As the precursor lands, a ligand already lets go of much of its hold on the metal, so its binding includes that, and its first barriers aren't those of the whole molecule. Whether a search finds such a form is partly chance, and can make similar precursors' binding differ by over 2 eV. The precursor's carbon has no sink in the model's main runs, so any that stays shuts the face, and limits the growth by assumption. A lack of deposition by the precursor alone, or a window's upper end, is therefore no sign that it's stable. In the other limit, if its carbon can also become graphite with no barrier, which may be too easy, the precursor alone first goes on depositing at 200 °C in rev-vdW-DF2. Only bare C atoms and chains become graphite, so any other fragments can jam the face, and delay that by over 100 K. RhO2 leaves as fast as its vapour pressure in the model allows at 375 to 650 °C in RPBE. That rate is an upper bound, and the pressure can be several powers of ten off, so any etching, onset or end of growth there is unsure. Growth counts as self-limited at 325 to 400 °C in RPBE, though it's unlimited at a lower temperature. Only thresholds tell the two apart, so it may still rise in step with the dose. It's crowded by its footprint, a rough rule on which the growth can depend strongly. Near or below the simulated amounts of O*, DFT's layers rebuild the face or react, so their saturation is unsure, and a real face may go on reacting.", "rev-vdW-DF2": 473.0, "r²SCAN+rVV10": 473.0, "optB88-vdW": 473.0, "RPBE": 423.0}, {"member": "Rh(CH2CHCH2)3", "note": "With shared crowding, 648 K. At 325 °C rev-vdW-DF2 favours solid C after Rh(CH2CHCH2)3, by 1.10 eV an atom; and RhO2 after O3, by 0.96 eV an atom. The model keeps such atoms on top, for another dose to remove, so a real film may be less pure, or that solid. In the model all sites are alike, and each fragment and top has the best place that was found, so on this face every site can act as the step's edge, and the terraces have no paths of their own. As the precursor lands, a ligand already lets go of much of its hold on the metal, so its binding includes that, and its first barriers aren't those of the whole molecule. Whether a search finds such a form is partly chance, and can make similar precursors' binding differ by over 2 eV. The precursor's carbon has no sink in the model's main runs, so any that stays shuts the face, and limits the growth by assumption. A lack of deposition by the precursor alone, or a window's upper end, is therefore no sign that it's stable. In the other limit, if its carbon can also become graphite with no barrier, which may be too easy, the precursor alone first goes on depositing at 225 °C in rev-vdW-DF2. Only bare C atoms and chains become graphite, so any other fragments can jam the face, and delay that by over 100 K. RhO2 leaves as fast as its vapour pressure in the model allows at 375 to 650 °C in RPBE. That rate is an upper bound, and the pressure can be several powers of ten off, so any etching, onset or end of growth there is unsure. At 200 °C in rev-vdW-DF2; 175 °C in RPBE the cycles don't settle, but swing, and their mean is given. Such swings need the model's uniform layer, and may not be real. Up to 400 °C the film is etched as RhO2 in only some functionals (400 °C in RPBE), so that may be their error. At 400 °C that gas's vapour pressure is about 1e-16 Pa in rev-vdW-DF2, 1e-21 Pa in r²SCAN+rVV10, 1e-17 Pa in optB88-vdW and 1e-4 Pa in RPBE. It's crowded by its footprint, a rough rule on which the growth can depend strongly. Near or below the simulated amounts of O*, DFT's layers rebuild the face or react, so their saturation is unsure, and a real face may go on reacting.", "rev-vdW-DF2": 498.0, "r²SCAN+rVV10": 498.0, "optB88-vdW": 523.0}, {"member": "Rh(CH2CHCHCH2)Cp", "note": "With shared crowding, 648 K. The cycles already deposit from 623 K in r²SCAN+rVV10 (solid Rh2O3), and only the favouring of that solid keeps this from counting. How much of it would form wasn't calculated. At 350 °C rev-vdW-DF2 favours solid C after Rh(CH2CHCHCH2)Cp, by 0.60 eV an atom; and RhO2 after O3, by 0.93 eV an atom. The model keeps such atoms on top, for another dose to remove, so a real film may be less pure, or that solid. In the model all sites are alike, and each fragment and top has the best place that was found, so on this face every site can act as the step's edge, and the terraces have no paths of their own. As the precursor lands, a ligand already lets go of much of its hold on the metal, so its binding includes that, and its first barriers aren't those of the whole molecule. Whether a search finds such a form is partly chance, and can make similar precursors' binding differ by over 2 eV. The precursor's carbon has no sink in the model's main runs, so any that stays shuts the face, and limits the growth by assumption. A lack of deposition by the precursor alone, or a window's upper end, is therefore no sign that it's stable. In the other limit, if its carbon can also become graphite with no barrier, which may be too easy, the precursor alone first goes on depositing at 325 °C in rev-vdW-DF2. Only bare C atoms and chains become graphite, so any other fragments can jam the face, and delay that by over 100 K. RhO2 leaves as fast as its vapour pressure in the model allows at 375 to 650 °C in RPBE. That rate is an upper bound, and the pressure can be several powers of ten off, so any etching, onset or end of growth there is unsure. It's crowded by its footprint, a rough rule on which the growth can depend strongly. Near or below the simulated amounts of O*, DFT's layers rebuild the face or react, so their saturation is unsure, and a real face may go on reacting.", "rev-vdW-DF2": 548.0, "r²SCAN+rVV10": 673.0, "optB88-vdW": 498.0, "RPBE": 523.0}, {"member": "Rh(EtCp)(chd)", "note": "With shared crowding, 673 K. At 275 °C rev-vdW-DF2 favours solid C after Rh(EtCp)(chd), by 0.60 eV an atom; and RhO2 after O3, by 1.03 eV an atom. The model keeps such atoms on top, for another dose to remove, so a real film may be less pure, or that solid. That run has only the shared steps, and may crowd the precursor's own O, N or Si differently, so either result may be false. In the model all sites are alike, and each fragment and top has the best place that was found, so on this face every site can act as the step's edge, and the terraces have no paths of their own. As the precursor lands, a ligand already lets go of much of its hold on the metal, so its binding includes that, and its first barriers aren't those of the whole molecule. Whether a search finds such a form is partly chance, and can make similar precursors' binding differ by over 2 eV. The precursor's carbon has no sink in the model's main runs, so any that stays shuts the face, and limits the growth by assumption. A lack of deposition by the precursor alone, or a window's upper end, is therefore no sign that it's stable. In the other limit, if its carbon can also become graphite with no barrier, which may be too easy, the precursor alone first goes on depositing at 275 °C in rev-vdW-DF2. Only bare C atoms and chains become graphite, so any other fragments can jam the face, and delay that by over 100 K. RhO2 leaves as fast as its vapour pressure in the model allows at 375 to 650 °C in RPBE. That rate is an upper bound, and the pressure can be several powers of ten off, so any etching, onset or end of growth there is unsure. At 150 °C in rev-vdW-DF2; 175 °C in optB88-vdW the cycles don't settle, but swing, and their mean is given. Such swings need the model's uniform layer, and may not be real. Up to 400 °C the film is etched as RhO2 in only some functionals (400 °C in RPBE), so that may be their error. At 400 °C that gas's vapour pressure is about 1e-16 Pa in rev-vdW-DF2, 1e-21 Pa in r²SCAN+rVV10, 1e-17 Pa in optB88-vdW and 1e-4 Pa in RPBE. In rev-vdW-DF2 at 50 to 250 and 325 to 650 °C the cycles leave over 1.5 units of adsorbed oxide on each nm². It's crowded by its footprint, a rough rule on which the growth can depend strongly. Near or below the simulated amounts of O*, DFT's layers rebuild the face or react, so their saturation is unsure, and a real face may go on reacting.", "rev-vdW-DF2": 423.0, "r²SCAN+rVV10": 473.0, "RPBE": 398.0}, {"member": "Rh(EtCp)(cod)", "note": "None up to 923 K in RPBE. With shared crowding, 798 K. At 300 °C rev-vdW-DF2 favours solid C after Rh(EtCp)(cod), by 0.72 eV an atom; and RhO2 after O3, by 0.99 eV an atom. The model keeps such atoms on top, for another dose to remove, so a real film may be less pure, or that solid. Its outcome depends on steps whose tops weren't found. In the model all sites are alike, and each fragment and top has the best place that was found, so on this face every site can act as the step's edge, and the terraces have no paths of their own. As the precursor lands, a ligand already lets go of much of its hold on the metal, so its binding includes that, and its first barriers aren't those of the whole molecule. Whether a search finds such a form is partly chance, and can make similar precursors' binding differ by over 2 eV. The precursor's carbon has no sink in the model's main runs, so any that stays shuts the face, and limits the growth by assumption. A lack of deposition by the precursor alone, or a window's upper end, is therefore no sign that it's stable. In the other limit, if its carbon can also become graphite with no barrier, which may be too easy, the precursor alone first goes on depositing at 275 °C in rev-vdW-DF2. Only bare C atoms and chains become graphite, so any other fragments can jam the face, and delay that by over 100 K. RhO2 leaves as fast as its vapour pressure in the model allows at 375 to 650 °C in RPBE. That rate is an upper bound, and the pressure can be several powers of ten off, so any etching, onset or end of growth there is unsure. At 200 °C in optB88-vdW the cycles don't settle, but swing, and their mean is given. Such swings need the model's uniform layer, and may not be real. Up to 400 °C the film is etched as RhO2 in only some functionals (375 to 400 °C in RPBE), so that may be their error. At 375 °C that gas's vapour pressure is about 1e-17 Pa in rev-vdW-DF2, 1e-23 Pa in r²SCAN+rVV10, 1e-18 Pa in optB88-vdW and 1e-5 Pa in RPBE. It's crowded by its footprint, a rough rule on which the growth can depend strongly. Near or below the simulated amounts of O*, DFT's layers rebuild the face or react, so their saturation is unsure, and a real face may go on reacting.", "rev-vdW-DF2": 473.0, "r²SCAN+rVV10": 473.0, "optB88-vdW": 473.0}, {"member": "Rh(MeCp)(chd)", "note": "None up to 923 K in RPBE. With shared crowding, 648 K. The cycles already deposit from 423 K in optB88-vdW (solid C), and only the favouring of that solid keeps this from counting. How much of it would form wasn't calculated. At 275 °C rev-vdW-DF2 favours solid C after Rh(MeCp)(chd), by 0.32 eV an atom; and RhO2 after O3, by 1.03 eV an atom. The model keeps such atoms on top, for another dose to remove, so a real film may be less pure, or that solid. In the model all sites are alike, and each fragment and top has the best place that was found, so on this face every site can act as the step's edge, and the terraces have no paths of their own. As the precursor lands, a ligand already lets go of much of its hold on the metal, so its binding includes that, and its first barriers aren't those of the whole molecule. Whether a search finds such a form is partly chance, and can make similar precursors' binding differ by over 2 eV. The precursor's carbon has no sink in the model's main runs, so any that stays shuts the face, and limits the growth by assumption. A lack of deposition by the precursor alone, or a window's upper end, is therefore no sign that it's stable. In the other limit, if its carbon can also become graphite with no barrier, which may be too easy, the precursor alone first goes on depositing at 100 °C in rev-vdW-DF2. Only bare C atoms and chains become graphite, so any other fragments can jam the face, and delay that by over 100 K. RhO2 leaves as fast as its vapour pressure in the model allows at 375 to 650 °C in RPBE. That rate is an upper bound, and the pressure can be several powers of ten off, so any etching, onset or end of growth there is unsure. Growth counts as self-limited at 275 to 300 and 375 to 550 °C in optB88-vdW, though it's unlimited at a lower temperature. Only thresholds tell the two apart, so it may still rise in step with the dose. Growth counts as self-limited at 375 to 450 °C in rev-vdW-DF2, but may not be saturated, since at up to 100 K less the deposit rises steeply with a longer dose. At 250 °C in RPBE the cycles don't settle, but swing, and their mean is given. Such swings need the model's uniform layer, and may not be real. Up to 400 °C the film is etched as RhO2 in only some functionals (375 to 400 °C in RPBE), so that may be their error. At 375 °C that gas's vapour pressure is about 1e-17 Pa in rev-vdW-DF2, 1e-23 Pa in r²SCAN+rVV10, 1e-18 Pa in optB88-vdW and 1e-5 Pa in RPBE. In rev-vdW-DF2 at 50 to 250 and 325 to 650 °C the cycles leave over 1.5 units of adsorbed oxide on each nm². It's crowded by its footprint, a rough rule on which the growth can depend strongly. Near or below the simulated amounts of O*, DFT's layers rebuild the face or react, so their saturation is unsure, and a real face may go on reacting.", "rev-vdW-DF2": 423.0, "r²SCAN+rVV10": 473.0, "optB88-vdW": 548.0}, {"member": "Rh(acac)(CO)2", "note": "With shared crowding, 673 K. At 250 °C rev-vdW-DF2 favours solid C after Rh(acac)(CO)2, by 1.07 eV an atom; and RhO2 after O3, by 1.06 eV an atom. The model keeps such atoms on top, for another dose to remove, so a real film may be less pure, or that solid. In the model all sites are alike, and each fragment and top has the best place that was found, so on this face every site can act as the step's edge, and the terraces have no paths of their own. As the precursor lands, a ligand already lets go of much of its hold on the metal, so its binding includes that, and its first barriers aren't those of the whole molecule. Whether a search finds such a form is partly chance, and can make similar precursors' binding differ by over 2 eV. The precursor's carbon has no sink in the model's main runs, so any that stays shuts the face, and limits the growth by assumption. A lack of deposition by the precursor alone, or a window's upper end, is therefore no sign that it's stable. Only bare C atoms and chains become graphite, so any other fragments can jam the face, and delay that by over 100 K. RhO2 leaves as fast as its vapour pressure in the model allows at 375 to 650 °C in RPBE. That rate is an upper bound, and the pressure can be several powers of ten off, so any etching, onset or end of growth there is unsure. In rev-vdW-DF2 at 50 to 200 and 325 to 650 °C the cycles leave over 1.5 units of adsorbed oxide on each nm². It's crowded by its footprint, a rough rule on which the growth can depend strongly. Near or below the simulated amounts of C* and O*, DFT's layers rebuild the face or react, so their saturation is unsure, and a real face may go on reacting.", "rev-vdW-DF2": 348.0, "r²SCAN+rVV10": 423.0, "optB88-vdW": 348.0, "RPBE": 348.0}, {"member": "Rh(acac)(cod)", "note": "With shared crowding, 698 K. How much of it would form wasn't calculated. At 275 °C rev-vdW-DF2 favours solid C after Rh(acac)(cod), by 0.95 eV an atom; and RhO2 after O3, by 1.03 eV an atom. The model keeps such atoms on top, for another dose to remove, so a real film may be less pure, or that solid. In the model all sites are alike, and each fragment and top has the best place that was found, so on this face every site can act as the step's edge, and the terraces have no paths of their own. As the precursor lands, a ligand already lets go of much of its hold on the metal, so its binding includes that, and its first barriers aren't those of the whole molecule. Whether a search finds such a form is partly chance, and can make similar precursors' binding differ by over 2 eV. The precursor's carbon has no sink in the model's main runs, so any that stays shuts the face, and limits the growth by assumption. A lack of deposition by the precursor alone, or a window's upper end, is therefore no sign that it's stable. In the other limit, if its carbon can also become graphite with no barrier, which may be too easy, the precursor alone first goes on depositing at 275 °C in rev-vdW-DF2. Only bare C atoms and chains become graphite, so any other fragments can jam the face, and delay that by over 100 K. RhO2 leaves as fast as its vapour pressure in the model allows at 375 to 650 °C in RPBE. That rate is an upper bound, and the pressure can be several powers of ten off, so any etching, onset or end of growth there is unsure. At 175 °C in r²SCAN+rVV10 the cycles don't settle, but swing, and their mean is given. Such swings need the model's uniform layer, and may not be real. Up to 400 °C the film is etched as RhO2 in only some functionals (400 °C in RPBE), so that may be their error. At 400 °C that gas's vapour pressure is about 1e-16 Pa in rev-vdW-DF2, 1e-21 Pa in r²SCAN+rVV10, 1e-17 Pa in optB88-vdW and 1e-4 Pa in RPBE. In rev-vdW-DF2 at 50 to 225 and 325 to 650 °C the cycles leave over 1.5 units of adsorbed oxide on each nm². It's crowded by its footprint, a rough rule on which the growth can depend strongly. Near or below the simulated amounts of O*, DFT's layers rebuild the face or react, so their saturation is unsure, and a real face may go on reacting.", "rev-vdW-DF2": 423.0, "optB88-vdW": 423.0, "RPBE": 523.0}, {"member": "Rh(acac)3", "note": "None up to 923 K in RPBE. With shared crowding, 923 K. At 250 °C rev-vdW-DF2 favours solid C after Rh(acac)3, by 0.64 eV an atom; and RhO2 after O3, by 1.06 eV an atom. The model keeps such atoms on top, for another dose to remove, so a real film may be less pure, or that solid. In the model all sites are alike, and each fragment and top has the best place that was found, so on this face every site can act as the step's edge, and the terraces have no paths of their own. The precursor's carbon has no sink in the model's main runs, so any that stays shuts the face, and limits the growth by assumption. A lack of deposition by the precursor alone, or a window's upper end, is therefore no sign that it's stable. In the other limit, if its carbon can also become graphite with no barrier, which may be too easy, the precursor alone first goes on depositing at 200 °C in rev-vdW-DF2. Only bare C atoms and chains become graphite, so any other fragments can jam the face, and delay that by over 100 K. RhO2 leaves as fast as its vapour pressure in the model allows at 375 to 650 °C in RPBE. That rate is an upper bound, and the pressure can be several powers of ten off, so any etching, onset or end of growth there is unsure. At 150 °C in r²SCAN+rVV10 the cycles don't settle, but swing, and their mean is given. Such swings need the model's uniform layer, and may not be real. Up to 400 °C the film is etched as RhO2 in only some functionals (375 to 400 °C in RPBE), so that may be their error. At 375 °C that gas's vapour pressure is about 1e-17 Pa in rev-vdW-DF2, 1e-23 Pa in r²SCAN+rVV10, 1e-18 Pa in optB88-vdW and 1e-5 Pa in RPBE. In rev-vdW-DF2 at 50 to 225 and 325 to 650 °C the cycles leave over 1.5 units of adsorbed oxide on each nm². It's crowded by its footprint, a rough rule on which the growth can depend strongly. Near or below the simulated amounts of C* and O*, DFT's layers rebuild the face or react, so their saturation is unsure, and a real face may go on reacting.", "rev-vdW-DF2": 373.0, "optB88-vdW": 373.0}, {"member": "Rh(cod)Cp", "note": "None up to 923 K in RPBE. With shared crowding, 673 K. At 300 °C rev-vdW-DF2 favours solid C after Rh(cod)Cp, by 0.77 eV an atom; and RhO2 after O3, by 0.99 eV an atom. The model keeps such atoms on top, for another dose to remove, so a real film may be less pure, or that solid. In the model all sites are alike, and each fragment and top has the best place that was found, so on this face every site can act as the step's edge, and the terraces have no paths of their own. As the precursor lands, a ligand already lets go of much of its hold on the metal, so its binding includes that, and its first barriers aren't those of the whole molecule. Whether a search finds such a form is partly chance, and can make similar precursors' binding differ by over 2 eV. The precursor's carbon has no sink in the model's main runs, so any that stays shuts the face, and limits the growth by assumption. A lack of deposition by the precursor alone, or a window's upper end, is therefore no sign that it's stable. In the other limit, if its carbon can also become graphite with no barrier, which may be too easy, the precursor alone first goes on depositing at 300 °C in rev-vdW-DF2. Only bare C atoms and chains become graphite, so any other fragments can jam the face, and delay that by over 100 K. RhO2 leaves as fast as its vapour pressure in the model allows at 375 to 650 °C in RPBE. That rate is an upper bound, and the pressure can be several powers of ten off, so any etching, onset or end of growth there is unsure. At 200 °C in r²SCAN+rVV10 the cycles don't settle, but swing, and their mean is given. Such swings need the model's uniform layer, and may not be real. Up to 400 °C the film is etched as RhO2 in only some functionals (375 to 400 °C in RPBE), so that may be their error. At 375 °C that gas's vapour pressure is about 1e-17 Pa in rev-vdW-DF2, 1e-23 Pa in r²SCAN+rVV10, 1e-18 Pa in optB88-vdW and 1e-5 Pa in RPBE. It's crowded by its footprint, a rough rule on which the growth can depend strongly. Near or below the simulated amounts of O*, DFT's layers rebuild the face or react, so their saturation is unsure, and a real face may go on reacting.", "rev-vdW-DF2": 473.0, "r²SCAN+rVV10": 473.0, "optB88-vdW": 473.0}, {"member": "Rh(hfac)(CO)2", "note": "None up to 923 K in RPBE. With shared crowding, 698 K. At 525 °C rev-vdW-DF2 favours solid C after Rh(hfac)(CO)2, by 0.44 eV an atom; and RhO2 after O3, by 0.74 eV an atom. The model keeps such atoms on top, for another dose to remove, so a real film may be less pure, or that solid. In the model all sites are alike, and each fragment and top has the best place that was found, so on this face every site can act as the step's edge, and the terraces have no paths of their own. As the precursor lands, a ligand already lets go of much of its hold on the metal, so its binding includes that, and its first barriers aren't those of the whole molecule. Whether a search finds such a form is partly chance, and can make similar precursors' binding differ by over 2 eV. The precursor's carbon has no sink in the model's main runs, so any that stays shuts the face, and limits the growth by assumption. A lack of deposition by the precursor alone, or a window's upper end, is therefore no sign that it's stable. In the other limit, if its carbon can also become graphite with no barrier, which may be too easy, the precursor alone still stops up to 650 °C in rev-vdW-DF2. Other residues, or fragments that don't reach bare C, can still shut the face, so that is no sign of stability either. RhO2 leaves as fast as its vapour pressure in the model allows at 375 to 650 °C in RPBE. That rate is an upper bound, and the pressure can be several powers of ten off, so any etching, onset or end of growth there is unsure. Up to 400 °C the film is etched as RhO2 in only some functionals (375 to 400 °C in RPBE), so that may be their error. At 375 °C that gas's vapour pressure is about 1e-17 Pa in rev-vdW-DF2, 1e-23 Pa in r²SCAN+rVV10, 1e-18 Pa in optB88-vdW and 1e-5 Pa in RPBE. It's crowded by its footprint, a rough rule on which the growth can depend strongly. Near or below the simulated amounts of O*, DFT's layers rebuild the face or react, so their saturation is unsure, and a real face may go on reacting.", "rev-vdW-DF2": 798.0, "r²SCAN+rVV10": 748.0, "optB88-vdW": 823.0}, {"member": "RhCp(CO)2", "note": "With shared crowding, 623 K. How much of it would form wasn't calculated. At 300 °C rev-vdW-DF2 favours solid C after RhCp(CO)2, by 1.30 eV an atom; and RhO2 after O3, by 0.99 eV an atom. The model keeps such atoms on top, for another dose to remove, so a real film may be less pure, or that solid. In the model all sites are alike, and each fragment and top has the best place that was found, so on this face every site can act as the step's edge, and the terraces have no paths of their own. As the precursor lands, a ligand already lets go of much of its hold on the metal, so its binding includes that, and its first barriers aren't those of the whole molecule. Whether a search finds such a form is partly chance, and can make similar precursors' binding differ by over 2 eV. The precursor's carbon has no sink in the model's main runs, so any that stays shuts the face, and limits the growth by assumption. A lack of deposition by the precursor alone, or a window's upper end, is therefore no sign that it's stable. In the other limit, if its carbon can also become graphite with no barrier, which may be too easy, the precursor alone first goes on depositing at 350 °C in rev-vdW-DF2. Only bare C atoms and chains become graphite, so any other fragments can jam the face, and delay that by over 100 K. RhO2 leaves as fast as its vapour pressure in the model allows at 375 to 650 °C in RPBE. That rate is an upper bound, and the pressure can be several powers of ten off, so any etching, onset or end of growth there is unsure. In rev-vdW-DF2 at 50 to 225 and 325 to 650 °C the cycles leave over 1.5 units of adsorbed oxide on each nm². It's crowded by its footprint, a rough rule on which the growth can depend strongly. Near or below the simulated amounts of O*, DFT's layers rebuild the face or react, so their saturation is unsure, and a real face may go on reacting.", "r²SCAN+rVV10": 473.0, "RPBE": 498.0}, {"member": "[RhCl(CO)2]2", "note": "The cycles already deposit from 498 K in optB88-vdW (solid RhO2), and only the favouring of that solid keeps this from counting. How much of it would form wasn't calculated. At 200 °C rev-vdW-DF2 favours solid RhO2 after O3, by 1.16 eV an atom. The model keeps such atoms on top, for another dose to remove, so a real film may be less pure, or that solid. In the model all sites are alike, and each fragment and top has the best place that was found, so on this face every site can act as the step's edge, and the terraces have no paths of their own. The precursor's carbon has no sink in the model's main runs, so any that stays shuts the face, and limits the growth by assumption. A lack of deposition by the precursor alone, or a window's upper end, is therefore no sign that it's stable. In the other limit, if its carbon can also become graphite with no barrier, which may be too easy, the precursor alone first goes on depositing at 175 °C in rev-vdW-DF2. Only bare C atoms and chains become graphite, so any other fragments can jam the face, and delay that by over 100 K. RhCl3 (which is assumed to be as volatile as RhI3) or RhO2 leaves as fast as its vapour pressure in the model allows at 475 to 575 °C in rev-vdW-DF2; 550 to 650 °C in r²SCAN+rVV10; 525 to 650 °C in optB88-vdW; 375 to 650 °C in RPBE. That rate is an upper bound, and the pressure can be several powers of ten off, so any etching, onset or end of growth there is unsure. At 200 °C in rev-vdW-DF2; 200 to 225 °C in r²SCAN+rVV10 the face grows under a layer of RhCl3*, whose volatility is assumed and whose size is rough, so that growth may be false. In rev-vdW-DF2 at 225 and 325 to 650 °C the cycles leave over 1.5 units of adsorbed oxide on each nm². It's crowded by its footprint, a rough rule on which the growth can depend strongly. Near or below the simulated amounts of O*, DFT's layers rebuild the face or react, so their saturation is unsure, and a real face may go on reacting.", "rev-vdW-DF2": 473.0, "r²SCAN+rVV10": 473.0, "optB88-vdW": 598.0, "RPBE": 598.0}, {"member": "[RhCl(PF3)2]2", "note": "None up to 923 K in RPBE. The cycles already deposit from 648 K in rev-vdW-DF2 (solid RhO2), 723 K in r²SCAN+rVV10 (solid Rh2O3) and 648 K in optB88-vdW (solid RhO2), and only the favouring of that solid keeps this from counting. How much of it would form wasn't calculated. In the model all sites are alike, and each fragment and top has the best place that was found, so on this face every site can act as the step's edge, and the terraces have no paths of their own. RhCl3 (which is assumed to be as volatile as RhI3) or RhO2 leaves as fast as its vapour pressure in the model allows at 550 to 625 °C in r²SCAN+rVV10; 525 to 550 °C in optB88-vdW; 375 to 650 °C in RPBE. That rate is an upper bound, and the pressure can be several powers of ten off, so any etching, onset or end of growth there is unsure. Up to 400 °C the film is etched as RhO2 in only some functionals (375 to 400 °C in RPBE), so that may be their error. At 375 °C that gas's vapour pressure is about 1e-17 Pa in rev-vdW-DF2, 1e-23 Pa in r²SCAN+rVV10, 1e-18 Pa in optB88-vdW and 1e-5 Pa in RPBE. In rev-vdW-DF2 at 325 to 650 °C the cycles leave over 1.5 units of adsorbed oxide on each nm². It's crowded by its footprint, a rough rule on which the growth can depend strongly. Near or below the simulated amounts of O*, DFT's layers rebuild the face or react, so their saturation is unsure, and a real face may go on reacting.", "rev-vdW-DF2": 698.0, "r²SCAN+rVV10": 748.0, "optB88-vdW": 698.0}]}, {"quantity": "the lowest temperature at which the precursor by itself goes on depositing its metal, or a carbide, nitride, oxide or phosphide of it, in K", "methods_and_checks": ["Our own mean-field simulations of thermal ALD on one face of the film, every 25 °C from 50 to 650 °C, with rate constants from plane-wave DFT: rev-vdW-DF2's structures and vibrations, and each functional's single points. Doses are 10 Pa of the precursor for 2 s and 100 Pa of each co-reactant for 10 s. optB88-vdW is close kin to rev-vdW-DF2, and RPBE has no dispersion, which can give a molecule a false barrier to landing. The model has only the film's own surface and buries free carbon only where a quantity says so, so it can miss the decomposition that ends a real window. It assumes that by-products never return, so that an uphill cycle can run, that a dose of Si or B limits itself, and that just one layer of a compound film can react in a cycle, and mixes freely. It also assumes that H and a co-reactant's own species don't crowd the precursor's, though in DFT's layers they do. Many windows rest on that, so a note gives rev-vdW-DF2's value with shared crowding where it differs. Each cycle has its own list of steps, whose choice can change a carbon-bearing precursor's growth hundreds of times, and decide whether there is any. A full layer can jam, since a step's products need their whole size in it, which can give a false lack of growth. Growth can be very sensitive to those sizes: making one residue 7% smaller cut one cycle's a hundredfold, and giving fragments that differ only in H their own sizes, in place of one, moved some onsets by over 200 K, in several functionals alike. Growth counts as the film's where it's near its composition, the precursor doesn't go on depositing with its residues, and no one foreign solid stays favoured, with over one atom a nm² of its foreign elements on the face, through all the doses (in unlimited growth, the precursor's) of the last cycle, or of most of the last ones where they swing. One usually is after some dose, so a real film may be impure. Growth doesn't count as self-limited where a longer dose of the precursor, or of a co-reactant with Al or Zn, was found to raise the deposit steeply, to several layers. All four functionals put every checked deposition from a halide, a carbonyl or RuO4 too far uphill, by about half of its enthalpy's mean size, so a lack of growth, or etching, may be false even where they agree. This model missed our pass mark against published processes (70% of each outcome right, and temperatures within 50 K, better than guessing their median and 75% in order). So did an earlier version, whose cases guided its changes. It ran at its own doses, on flat faces, and is fitted to no case, but wasn't built blind to any. Growth counted, self-limited or not, at any temperature that the paper tried, unless one foreign solid stayed favoured. The figures are rev-vdW-DF2's. Its new cases are too few for a pass. Of 6 processes that grew the metal, it grew it in 3, but all of those are just old cases with one more dose. In 6 that grew an oxide or a nitride, it grew no metal, but nothing else either. For 7 precursors, its temperatures of decomposition were a mean 219 K from the published ones (42% of the absolute temperature; +162 K with its sign), or 120 K (23%; +40 K) if their carbon can become graphite, against 85 K for guessing their median. Many of the published ones are only upper bounds, and one is disputed. On the old cases, which are no test of the changes, it grew the metal in 19 of the 24 that did (RPBE in 4, and rev-vdW-DF2 in 2 if every adsorbate crowds every other), and wrongly in 3 of the 11 that didn't. It was off by 78 K (16%; +58 K) in 18 lowest reported temperatures of growth, against 47 K for guessing, and by 267 K (50%; +255 K) in 8 of decomposition, or 126 K (24%; +37 K) with graphite, against 86 K. Temperatures outside 50 to 650 °C count as those ends, and without graphite 9 of the 15 precursors didn't decompose below 650 °C. Most of the processes that grew the metal burn the ligands of Ru, Rh or Ir, and none confirms the model's growth from a chloride, or of a silicide or an aluminide. The model also missed our pass mark on published processes for Co, Cu, Ni, Pt, W and four nitrides, with no silicide or aluminide among them. They were listed beforehand, but the model was then changed after runs on closely related cycles, and a few weren't calculated. In rev-vdW-DF2 it grew the metal in 13 of 15 that did (7 if every adsorbate crowds every other, and 4 in RPBE), though two of those were only a Cu precursor's own decomposition. The count stayed at 13 until more of nitrogen's steps were added, which made it 14, but that came after these results had been seen, so the gain is no test. It grew the metal in just 2 of 12 more that had been set aside as poorer tests. It grew a conducting nitride in 2 of 10 that did, and only from 450 °C. Of 28 that gave an oxide, another nitride or nothing, it wrongly grew the conductor in 11 (4 with that crowding), and nothing in 14. With O₂ or O₃ as the only co-reactant, all 12 processes of Co, Cu, Ni and W really gave oxides, but it gave the metal in 7. It was off by a mean 122 K (23% of the absolute temperature; +89 K with its sign) in 11 lowest reported temperatures of growth, most of all on the nitrides, against 79 K for guessing their median. In 11 temperatures of decomposition, many only bounds and none on Cu or Ni, it was off by 264 K (51%; +264 K), or 135 K (26%; +84 K) with graphite, against 66 K. Those figures count as 650 °C the 2 that didn't grow below that, and the 7 that didn't decompose (1 with graphite)."], "members": [{"member": "Rh(C2H4)2(acac)", "note": "No temperature can be given in rev-vdW-DF2, r²SCAN+rVV10, optB88-vdW and RPBE. In the model all sites are alike, and each fragment and top has the best place that was found, so on this face every site can act as the step's edge, and the terraces have no paths of their own. The precursor's carbon has no sink in the model's main runs, so any that stays shuts the face, and limits the growth by assumption. A lack of deposition by the precursor alone, or a window's upper end, is therefore no sign that it's stable. In the other limit, if its carbon can also become graphite with no barrier, which may be too easy, the precursor alone first goes on depositing at 150 °C in rev-vdW-DF2. Only bare C atoms and chains become graphite, so any other fragments can jam the face, and delay that by over 100 K. Near or below the simulated amounts of C* and O*, DFT's layers rebuild the face or react, so their saturation is unsure, and a real face may go on reacting."}, {"member": "Rh(C2H4)2Cp", "note": "No temperature can be given in rev-vdW-DF2, r²SCAN+rVV10, optB88-vdW and RPBE. In the model all sites are alike, and each fragment and top has the best place that was found, so on this face every site can act as the step's edge, and the terraces have no paths of their own. As the precursor lands, a ligand already lets go of much of its hold on the metal, so its binding includes that, and its first barriers aren't those of the whole molecule. Whether a search finds such a form is partly chance, and can make similar precursors' binding differ by over 2 eV. The precursor's carbon has no sink in the model's main runs, so any that stays shuts the face, and limits the growth by assumption. A lack of deposition by the precursor alone, or a window's upper end, is therefore no sign that it's stable. In the other limit, if its carbon can also become graphite with no barrier, which may be too easy, the precursor alone first goes on depositing at 325 °C in rev-vdW-DF2. Only bare C atoms and chains become graphite, so any other fragments can jam the face, and delay that by over 100 K."}, {"member": "Rh(CH2CHCH2)(CO)2", "note": "With shared crowding, 523 K. In the model all sites are alike, and each fragment and top has the best place that was found, so on this face every site can act as the step's edge, and the terraces have no paths of their own. As the precursor lands, a ligand already lets go of much of its hold on the metal, so its binding includes that, and its first barriers aren't those of the whole molecule. Whether a search finds such a form is partly chance, and can make similar precursors' binding differ by over 2 eV. The precursor's carbon has no sink in the model's main runs, so any that stays shuts the face, and limits the growth by assumption. A lack of deposition by the precursor alone, or a window's upper end, is therefore no sign that it's stable. In the other limit, if its carbon can also become graphite with no barrier, which may be too easy, the precursor alone first goes on depositing at 200 °C in rev-vdW-DF2. Only bare C atoms and chains become graphite, so any other fragments can jam the face, and delay that by over 100 K. Near or below the simulated amounts of O*, DFT's layers rebuild the face or react, so their saturation is unsure, and a real face may go on reacting.", "rev-vdW-DF2": 723.0, "r²SCAN+rVV10": 748.0, "optB88-vdW": 548.0, "RPBE": 723.0}, {"member": "Rh(CH2CHCH2)3", "note": "No temperature can be given in rev-vdW-DF2, r²SCAN+rVV10, optB88-vdW and RPBE. With shared crowding, 873 K. In the model all sites are alike, and each fragment and top has the best place that was found, so on this face every site can act as the step's edge, and the terraces have no paths of their own. As the precursor lands, a ligand already lets go of much of its hold on the metal, so its binding includes that, and its first barriers aren't those of the whole molecule. Whether a search finds such a form is partly chance, and can make similar precursors' binding differ by over 2 eV. The precursor's carbon has no sink in the model's main runs, so any that stays shuts the face, and limits the growth by assumption. A lack of deposition by the precursor alone, or a window's upper end, is therefore no sign that it's stable. In the other limit, if its carbon can also become graphite with no barrier, which may be too easy, the precursor alone first goes on depositing at 225 °C in rev-vdW-DF2. Only bare C atoms and chains become graphite, so any other fragments can jam the face, and delay that by over 100 K."}, {"member": "Rh(CH2CHCHCH2)Cp", "note": "No temperature can be given in rev-vdW-DF2, r²SCAN+rVV10, optB88-vdW and RPBE. In the model all sites are alike, and each fragment and top has the best place that was found, so on this face every site can act as the step's edge, and the terraces have no paths of their own. As the precursor lands, a ligand already lets go of much of its hold on the metal, so its binding includes that, and its first barriers aren't those of the whole molecule. Whether a search finds such a form is partly chance, and can make similar precursors' binding differ by over 2 eV. The precursor's carbon has no sink in the model's main runs, so any that stays shuts the face, and limits the growth by assumption. A lack of deposition by the precursor alone, or a window's upper end, is therefore no sign that it's stable. In the other limit, if its carbon can also become graphite with no barrier, which may be too easy, the precursor alone first goes on depositing at 325 °C in rev-vdW-DF2. Only bare C atoms and chains become graphite, so any other fragments can jam the face, and delay that by over 100 K."}, {"member": "Rh(EtCp)(chd)", "note": "No temperature can be given in rev-vdW-DF2, r²SCAN+rVV10 and optB88-vdW. Perhaps lower in RPBE. That run has only the shared steps, and may crowd the precursor's own O, N or Si differently, so either result may be false. In the model all sites are alike, and each fragment and top has the best place that was found, so on this face every site can act as the step's edge, and the terraces have no paths of their own. As the precursor lands, a ligand already lets go of much of its hold on the metal, so its binding includes that, and its first barriers aren't those of the whole molecule. Whether a search finds such a form is partly chance, and can make similar precursors' binding differ by over 2 eV. The precursor's carbon has no sink in the model's main runs, so any that stays shuts the face, and limits the growth by assumption. A lack of deposition by the precursor alone, or a window's upper end, is therefore no sign that it's stable. In the other limit, if its carbon can also become graphite with no barrier, which may be too easy, the precursor alone first goes on depositing at 275 °C in rev-vdW-DF2. Only bare C atoms and chains become graphite, so any other fragments can jam the face, and delay that by over 100 K.", "RPBE": 323.0}, {"member": "Rh(EtCp)(cod)", "note": "No temperature can be given in rev-vdW-DF2, r²SCAN+rVV10, optB88-vdW and RPBE. Its outcome depends on steps whose tops weren't found. In the model all sites are alike, and each fragment and top has the best place that was found, so on this face every site can act as the step's edge, and the terraces have no paths of their own. As the precursor lands, a ligand already lets go of much of its hold on the metal, so its binding includes that, and its first barriers aren't those of the whole molecule. Whether a search finds such a form is partly chance, and can make similar precursors' binding differ by over 2 eV. The precursor's carbon has no sink in the model's main runs, so any that stays shuts the face, and limits the growth by assumption. A lack of deposition by the precursor alone, or a window's upper end, is therefore no sign that it's stable. In the other limit, if its carbon can also become graphite with no barrier, which may be too easy, the precursor alone first goes on depositing at 275 °C in rev-vdW-DF2. Only bare C atoms and chains become graphite, so any other fragments can jam the face, and delay that by over 100 K."}, {"member": "Rh(MeCp)(chd)", "note": "No temperature can be given in r²SCAN+rVV10 and RPBE. Perhaps lower in optB88-vdW. With shared crowding, 323 K. In the model all sites are alike, and each fragment and top has the best place that was found, so on this face every site can act as the step's edge, and the terraces have no paths of their own. As the precursor lands, a ligand already lets go of much of its hold on the metal, so its binding includes that, and its first barriers aren't those of the whole molecule. Whether a search finds such a form is partly chance, and can make similar precursors' binding differ by over 2 eV. The precursor's carbon has no sink in the model's main runs, so any that stays shuts the face, and limits the growth by assumption. A lack of deposition by the precursor alone, or a window's upper end, is therefore no sign that it's stable. In the other limit, if its carbon can also become graphite with no barrier, which may be too easy, the precursor alone first goes on depositing at 100 °C in rev-vdW-DF2. Only bare C atoms and chains become graphite, so any other fragments can jam the face, and delay that by over 100 K.", "optB88-vdW": 323.0}, {"member": "Rh(acac)(CO)2", "note": "No temperature can be given in rev-vdW-DF2, r²SCAN+rVV10, optB88-vdW and RPBE. In the model all sites are alike, and each fragment and top has the best place that was found, so on this face every site can act as the step's edge, and the terraces have no paths of their own. As the precursor lands, a ligand already lets go of much of its hold on the metal, so its binding includes that, and its first barriers aren't those of the whole molecule. Whether a search finds such a form is partly chance, and can make similar precursors' binding differ by over 2 eV. The precursor's carbon has no sink in the model's main runs, so any that stays shuts the face, and limits the growth by assumption. A lack of deposition by the precursor alone, or a window's upper end, is therefore no sign that it's stable. Only bare C atoms and chains become graphite, so any other fragments can jam the face, and delay that by over 100 K. Near or below the simulated amounts of C* and O*, DFT's layers rebuild the face or react, so their saturation is unsure, and a real face may go on reacting."}, {"member": "Rh(acac)(cod)", "note": "No temperature can be given in rev-vdW-DF2, r²SCAN+rVV10, optB88-vdW and RPBE. In the model all sites are alike, and each fragment and top has the best place that was found, so on this face every site can act as the step's edge, and the terraces have no paths of their own. As the precursor lands, a ligand already lets go of much of its hold on the metal, so its binding includes that, and its first barriers aren't those of the whole molecule. Whether a search finds such a form is partly chance, and can make similar precursors' binding differ by over 2 eV. The precursor's carbon has no sink in the model's main runs, so any that stays shuts the face, and limits the growth by assumption. A lack of deposition by the precursor alone, or a window's upper end, is therefore no sign that it's stable. In the other limit, if its carbon can also become graphite with no barrier, which may be too easy, the precursor alone first goes on depositing at 275 °C in rev-vdW-DF2. Only bare C atoms and chains become graphite, so any other fragments can jam the face, and delay that by over 100 K. Near or below the simulated amounts of O*, DFT's layers rebuild the face or react, so their saturation is unsure, and a real face may go on reacting."}, {"member": "Rh(acac)3", "note": "No temperature can be given in rev-vdW-DF2, r²SCAN+rVV10, optB88-vdW and RPBE. In the model all sites are alike, and each fragment and top has the best place that was found, so on this face every site can act as the step's edge, and the terraces have no paths of their own. The precursor's carbon has no sink in the model's main runs, so any that stays shuts the face, and limits the growth by assumption. A lack of deposition by the precursor alone, or a window's upper end, is therefore no sign that it's stable. In the other limit, if its carbon can also become graphite with no barrier, which may be too easy, the precursor alone first goes on depositing at 200 °C in rev-vdW-DF2. Only bare C atoms and chains become graphite, so any other fragments can jam the face, and delay that by over 100 K. Near or below the simulated amounts of C* and O*, DFT's layers rebuild the face or react, so their saturation is unsure, and a real face may go on reacting."}, {"member": "Rh(cod)Cp", "note": "No temperature can be given in rev-vdW-DF2, r²SCAN+rVV10, optB88-vdW and RPBE. In the model all sites are alike, and each fragment and top has the best place that was found, so on this face every site can act as the step's edge, and the terraces have no paths of their own. As the precursor lands, a ligand already lets go of much of its hold on the metal, so its binding includes that, and its first barriers aren't those of the whole molecule. Whether a search finds such a form is partly chance, and can make similar precursors' binding differ by over 2 eV. The precursor's carbon has no sink in the model's main runs, so any that stays shuts the face, and limits the growth by assumption. A lack of deposition by the precursor alone, or a window's upper end, is therefore no sign that it's stable. In the other limit, if its carbon can also become graphite with no barrier, which may be too easy, the precursor alone first goes on depositing at 300 °C in rev-vdW-DF2. Only bare C atoms and chains become graphite, so any other fragments can jam the face, and delay that by over 100 K."}, {"member": "Rh(hfac)(CO)2", "note": "No temperature can be given in rev-vdW-DF2, r²SCAN+rVV10, optB88-vdW and RPBE. In the model all sites are alike, and each fragment and top has the best place that was found, so on this face every site can act as the step's edge, and the terraces have no paths of their own. As the precursor lands, a ligand already lets go of much of its hold on the metal, so its binding includes that, and its first barriers aren't those of the whole molecule. Whether a search finds such a form is partly chance, and can make similar precursors' binding differ by over 2 eV. The precursor's carbon has no sink in the model's main runs, so any that stays shuts the face, and limits the growth by assumption. A lack of deposition by the precursor alone, or a window's upper end, is therefore no sign that it's stable. In the other limit, if its carbon can also become graphite with no barrier, which may be too easy, the precursor alone still stops up to 650 °C in rev-vdW-DF2. Other residues, or fragments that don't reach bare C, can still shut the face, so that is no sign of stability either. Near or below the simulated amounts of O*, DFT's layers rebuild the face or react, so their saturation is unsure, and a real face may go on reacting."}, {"member": "RhCp(CO)2", "note": "No temperature can be given in rev-vdW-DF2, r²SCAN+rVV10, optB88-vdW and RPBE. With shared crowding, 698 K. In the model all sites are alike, and each fragment and top has the best place that was found, so on this face every site can act as the step's edge, and the terraces have no paths of their own. As the precursor lands, a ligand already lets go of much of its hold on the metal, so its binding includes that, and its first barriers aren't those of the whole molecule. Whether a search finds such a form is partly chance, and can make similar precursors' binding differ by over 2 eV. The precursor's carbon has no sink in the model's main runs, so any that stays shuts the face, and limits the growth by assumption. A lack of deposition by the precursor alone, or a window's upper end, is therefore no sign that it's stable. In the other limit, if its carbon can also become graphite with no barrier, which may be too easy, the precursor alone first goes on depositing at 350 °C in rev-vdW-DF2. Only bare C atoms and chains become graphite, so any other fragments can jam the face, and delay that by over 100 K. Near or below the simulated amounts of O*, DFT's layers rebuild the face or react, so their saturation is unsure, and a real face may go on reacting."}, {"member": "[RhCl(CO)2]2", "note": "In the model all sites are alike, and each fragment and top has the best place that was found, so on this face every site can act as the step's edge, and the terraces have no paths of their own. The precursor's carbon has no sink in the model's main runs, so any that stays shuts the face, and limits the growth by assumption. A lack of deposition by the precursor alone, or a window's upper end, is therefore no sign that it's stable. In the other limit, if its carbon can also become graphite with no barrier, which may be too easy, the precursor alone first goes on depositing at 175 °C in rev-vdW-DF2. Only bare C atoms and chains become graphite, so any other fragments can jam the face, and delay that by over 100 K. RhCl3 (which is assumed to be as volatile as RhI3) leaves as fast as its vapour pressure in the model allows at 475 to 575 °C in rev-vdW-DF2; 550 to 650 °C in r²SCAN+rVV10; 525 to 650 °C in optB88-vdW. That rate is an upper bound, and the pressure can be several powers of ten off, so any etching, onset or end of growth there is unsure. Near or below the simulated amounts of O*, DFT's layers rebuild the face or react, so their saturation is unsure, and a real face may go on reacting.", "r²SCAN+rVV10": 498.0, "optB88-vdW": 473.0, "RPBE": 423.0}, {"member": "[RhCl(PF3)2]2", "note": "In the model all sites are alike, and each fragment and top has the best place that was found, so on this face every site can act as the step's edge, and the terraces have no paths of their own. RhCl3 (which is assumed to be as volatile as RhI3) leaves as fast as its vapour pressure in the model allows at 550 to 625 °C in r²SCAN+rVV10; 525 to 550 °C in optB88-vdW. That rate is an upper bound, and the pressure can be several powers of ten off, so any etching, onset or end of growth there is unsure.", "rev-vdW-DF2": 573.0, "r²SCAN+rVV10": 648.0, "optB88-vdW": 573.0, "RPBE": 523.0}]}, {"quantity": "the lowest temperature at which one dose of the precursor by itself leaves a C atom a nm² in broken ligands, in K", "methods_and_checks": ["Our own mean-field simulations of thermal ALD on one face of the film, every 25 °C from 50 to 650 °C, with rate constants from plane-wave DFT: rev-vdW-DF2's structures and vibrations, and each functional's single points. Doses are 10 Pa of the precursor for 2 s and 100 Pa of each co-reactant for 10 s. optB88-vdW is close kin to rev-vdW-DF2, and RPBE has no dispersion, which can give a molecule a false barrier to landing. The model has only the film's own surface and buries free carbon only where a quantity says so, so it can miss the decomposition that ends a real window. It assumes that by-products never return, so that an uphill cycle can run, that a dose of Si or B limits itself, and that just one layer of a compound film can react in a cycle, and mixes freely. It also assumes that H and a co-reactant's own species don't crowd the precursor's, though in DFT's layers they do. Many windows rest on that, so a note gives rev-vdW-DF2's value with shared crowding where it differs. Each cycle has its own list of steps, whose choice can change a carbon-bearing precursor's growth hundreds of times, and decide whether there is any. A full layer can jam, since a step's products need their whole size in it, which can give a false lack of growth. Growth can be very sensitive to those sizes: making one residue 7% smaller cut one cycle's a hundredfold, and giving fragments that differ only in H their own sizes, in place of one, moved some onsets by over 200 K, in several functionals alike. Growth counts as the film's where it's near its composition, the precursor doesn't go on depositing with its residues, and no one foreign solid stays favoured, with over one atom a nm² of its foreign elements on the face, through all the doses (in unlimited growth, the precursor's) of the last cycle, or of most of the last ones where they swing. One usually is after some dose, so a real film may be impure. Growth doesn't count as self-limited where a longer dose of the precursor, or of a co-reactant with Al or Zn, was found to raise the deposit steeply, to several layers. All four functionals put every checked deposition from a halide, a carbonyl or RuO4 too far uphill, by about half of its enthalpy's mean size, so a lack of growth, or etching, may be false even where they agree. This model missed our pass mark against published processes (70% of each outcome right, and temperatures within 50 K, better than guessing their median and 75% in order). So did an earlier version, whose cases guided its changes. It ran at its own doses, on flat faces, and is fitted to no case, but wasn't built blind to any. Growth counted, self-limited or not, at any temperature that the paper tried, unless one foreign solid stayed favoured. The figures are rev-vdW-DF2's. Its new cases are too few for a pass. Of 6 processes that grew the metal, it grew it in 3, but all of those are just old cases with one more dose. In 6 that grew an oxide or a nitride, it grew no metal, but nothing else either. For 7 precursors, its temperatures of decomposition were a mean 219 K from the published ones (42% of the absolute temperature; +162 K with its sign), or 120 K (23%; +40 K) if their carbon can become graphite, against 85 K for guessing their median. Many of the published ones are only upper bounds, and one is disputed. On the old cases, which are no test of the changes, it grew the metal in 19 of the 24 that did (RPBE in 4, and rev-vdW-DF2 in 2 if every adsorbate crowds every other), and wrongly in 3 of the 11 that didn't. It was off by 78 K (16%; +58 K) in 18 lowest reported temperatures of growth, against 47 K for guessing, and by 267 K (50%; +255 K) in 8 of decomposition, or 126 K (24%; +37 K) with graphite, against 86 K. Temperatures outside 50 to 650 °C count as those ends, and without graphite 9 of the 15 precursors didn't decompose below 650 °C. Most of the processes that grew the metal burn the ligands of Ru, Rh or Ir, and none confirms the model's growth from a chloride, or of a silicide or an aluminide. The model also missed our pass mark on published processes for Co, Cu, Ni, Pt, W and four nitrides, with no silicide or aluminide among them. They were listed beforehand, but the model was then changed after runs on closely related cycles, and a few weren't calculated. In rev-vdW-DF2 it grew the metal in 13 of 15 that did (7 if every adsorbate crowds every other, and 4 in RPBE), though two of those were only a Cu precursor's own decomposition. The count stayed at 13 until more of nitrogen's steps were added, which made it 14, but that came after these results had been seen, so the gain is no test. It grew the metal in just 2 of 12 more that had been set aside as poorer tests. It grew a conducting nitride in 2 of 10 that did, and only from 450 °C. Of 28 that gave an oxide, another nitride or nothing, it wrongly grew the conductor in 11 (4 with that crowding), and nothing in 14. With O₂ or O₃ as the only co-reactant, all 12 processes of Co, Cu, Ni and W really gave oxides, but it gave the metal in 7. It was off by a mean 122 K (23% of the absolute temperature; +89 K with its sign) in 11 lowest reported temperatures of growth, most of all on the nitrides, against 79 K for guessing their median. In 11 temperatures of decomposition, many only bounds and none on Cu or Ni, it was off by 264 K (51%; +264 K), or 135 K (26%; +84 K) with graphite, against 66 K. Those figures count as 650 °C the 2 that didn't grow below that, and the 7 that didn't decompose (1 with graphite)."], "members": [{"member": "Rh(C2H4)2(acac)", "note": "None up to 923 K in RPBE. Perhaps lower in rev-vdW-DF2, r²SCAN+rVV10 and optB88-vdW. In the model all sites are alike, and each fragment and top has the best place that was found, so on this face every site can act as the step's edge, and the terraces have no paths of their own. The precursor's carbon has no sink in the model's main runs, so any that stays shuts the face, and limits the growth by assumption. A lack of deposition by the precursor alone, or a window's upper end, is therefore no sign that it's stable. In the other limit, if its carbon can also become graphite with no barrier, which may be too easy, the precursor alone first goes on depositing at 150 °C in rev-vdW-DF2. Only bare C atoms and chains become graphite, so any other fragments can jam the face, and delay that by over 100 K. Near or below the simulated amounts of C* and O*, DFT's layers rebuild the face or react, so their saturation is unsure, and a real face may go on reacting.", "rev-vdW-DF2": 323.0, "r²SCAN+rVV10": 323.0, "optB88-vdW": 323.0}, {"member": "Rh(C2H4)2Cp", "note": "Perhaps lower in rev-vdW-DF2, r²SCAN+rVV10, optB88-vdW and RPBE. In the model all sites are alike, and each fragment and top has the best place that was found, so on this face every site can act as the step's edge, and the terraces have no paths of their own. As the precursor lands, a ligand already lets go of much of its hold on the metal, so its binding includes that, and its first barriers aren't those of the whole molecule. Whether a search finds such a form is partly chance, and can make similar precursors' binding differ by over 2 eV. The precursor's carbon has no sink in the model's main runs, so any that stays shuts the face, and limits the growth by assumption. A lack of deposition by the precursor alone, or a window's upper end, is therefore no sign that it's stable. In the other limit, if its carbon can also become graphite with no barrier, which may be too easy, the precursor alone first goes on depositing at 325 °C in rev-vdW-DF2. Only bare C atoms and chains become graphite, so any other fragments can jam the face, and delay that by over 100 K.", "rev-vdW-DF2": 323.0, "r²SCAN+rVV10": 323.0, "optB88-vdW": 323.0, "RPBE": 323.0}, {"member": "Rh(CH2CHCH2)(CO)2", "note": "Perhaps lower in rev-vdW-DF2, r²SCAN+rVV10, optB88-vdW and RPBE. In the model all sites are alike, and each fragment and top has the best place that was found, so on this face every site can act as the step's edge, and the terraces have no paths of their own. As the precursor lands, a ligand already lets go of much of its hold on the metal, so its binding includes that, and its first barriers aren't those of the whole molecule. Whether a search finds such a form is partly chance, and can make similar precursors' binding differ by over 2 eV. The precursor's carbon has no sink in the model's main runs, so any that stays shuts the face, and limits the growth by assumption. A lack of deposition by the precursor alone, or a window's upper end, is therefore no sign that it's stable. In the other limit, if its carbon can also become graphite with no barrier, which may be too easy, the precursor alone first goes on depositing at 200 °C in rev-vdW-DF2. Only bare C atoms and chains become graphite, so any other fragments can jam the face, and delay that by over 100 K. Near or below the simulated amounts of O*, DFT's layers rebuild the face or react, so their saturation is unsure, and a real face may go on reacting.", "rev-vdW-DF2": 323.0, "r²SCAN+rVV10": 323.0, "optB88-vdW": 323.0, "RPBE": 323.0}, {"member": "Rh(CH2CHCH2)3", "note": "Perhaps lower in rev-vdW-DF2, r²SCAN+rVV10, optB88-vdW and RPBE. In the model all sites are alike, and each fragment and top has the best place that was found, so on this face every site can act as the step's edge, and the terraces have no paths of their own. As the precursor lands, a ligand already lets go of much of its hold on the metal, so its binding includes that, and its first barriers aren't those of the whole molecule. Whether a search finds such a form is partly chance, and can make similar precursors' binding differ by over 2 eV. The precursor's carbon has no sink in the model's main runs, so any that stays shuts the face, and limits the growth by assumption. A lack of deposition by the precursor alone, or a window's upper end, is therefore no sign that it's stable. In the other limit, if its carbon can also become graphite with no barrier, which may be too easy, the precursor alone first goes on depositing at 225 °C in rev-vdW-DF2. Only bare C atoms and chains become graphite, so any other fragments can jam the face, and delay that by over 100 K.", "rev-vdW-DF2": 323.0, "r²SCAN+rVV10": 323.0, "optB88-vdW": 323.0, "RPBE": 323.0}, {"member": "Rh(CH2CHCHCH2)Cp", "note": "Perhaps lower in rev-vdW-DF2, r²SCAN+rVV10 and optB88-vdW. In the model all sites are alike, and each fragment and top has the best place that was found, so on this face every site can act as the step's edge, and the terraces have no paths of their own. As the precursor lands, a ligand already lets go of much of its hold on the metal, so its binding includes that, and its first barriers aren't those of the whole molecule. Whether a search finds such a form is partly chance, and can make similar precursors' binding differ by over 2 eV. The precursor's carbon has no sink in the model's main runs, so any that stays shuts the face, and limits the growth by assumption. A lack of deposition by the precursor alone, or a window's upper end, is therefore no sign that it's stable. In the other limit, if its carbon can also become graphite with no barrier, which may be too easy, the precursor alone first goes on depositing at 325 °C in rev-vdW-DF2. Only bare C atoms and chains become graphite, so any other fragments can jam the face, and delay that by over 100 K.", "rev-vdW-DF2": 323.0, "r²SCAN+rVV10": 323.0, "optB88-vdW": 323.0, "RPBE": 348.0}, {"member": "Rh(EtCp)(chd)", "note": "Perhaps lower in rev-vdW-DF2, r²SCAN+rVV10, optB88-vdW and RPBE. That run has only the shared steps, and may crowd the precursor's own O, N or Si differently, so either result may be false. In the model all sites are alike, and each fragment and top has the best place that was found, so on this face every site can act as the step's edge, and the terraces have no paths of their own. As the precursor lands, a ligand already lets go of much of its hold on the metal, so its binding includes that, and its first barriers aren't those of the whole molecule. Whether a search finds such a form is partly chance, and can make similar precursors' binding differ by over 2 eV. The precursor's carbon has no sink in the model's main runs, so any that stays shuts the face, and limits the growth by assumption. A lack of deposition by the precursor alone, or a window's upper end, is therefore no sign that it's stable. In the other limit, if its carbon can also become graphite with no barrier, which may be too easy, the precursor alone first goes on depositing at 275 °C in rev-vdW-DF2. Only bare C atoms and chains become graphite, so any other fragments can jam the face, and delay that by over 100 K.", "rev-vdW-DF2": 323.0, "r²SCAN+rVV10": 323.0, "optB88-vdW": 323.0, "RPBE": 323.0}, {"member": "Rh(EtCp)(cod)", "note": "None up to 923 K in RPBE. Perhaps lower in rev-vdW-DF2, r²SCAN+rVV10 and optB88-vdW. Its outcome depends on steps whose tops weren't found. In the model all sites are alike, and each fragment and top has the best place that was found, so on this face every site can act as the step's edge, and the terraces have no paths of their own. As the precursor lands, a ligand already lets go of much of its hold on the metal, so its binding includes that, and its first barriers aren't those of the whole molecule. Whether a search finds such a form is partly chance, and can make similar precursors' binding differ by over 2 eV. The precursor's carbon has no sink in the model's main runs, so any that stays shuts the face, and limits the growth by assumption. A lack of deposition by the precursor alone, or a window's upper end, is therefore no sign that it's stable. In the other limit, if its carbon can also become graphite with no barrier, which may be too easy, the precursor alone first goes on depositing at 275 °C in rev-vdW-DF2. Only bare C atoms and chains become graphite, so any other fragments can jam the face, and delay that by over 100 K.", "rev-vdW-DF2": 323.0, "r²SCAN+rVV10": 323.0, "optB88-vdW": 323.0}, {"member": "Rh(MeCp)(chd)", "note": "Perhaps lower in rev-vdW-DF2, r²SCAN+rVV10, optB88-vdW and RPBE. In the model all sites are alike, and each fragment and top has the best place that was found, so on this face every site can act as the step's edge, and the terraces have no paths of their own. As the precursor lands, a ligand already lets go of much of its hold on the metal, so its binding includes that, and its first barriers aren't those of the whole molecule. Whether a search finds such a form is partly chance, and can make similar precursors' binding differ by over 2 eV. The precursor's carbon has no sink in the model's main runs, so any that stays shuts the face, and limits the growth by assumption. A lack of deposition by the precursor alone, or a window's upper end, is therefore no sign that it's stable. In the other limit, if its carbon can also become graphite with no barrier, which may be too easy, the precursor alone first goes on depositing at 100 °C in rev-vdW-DF2. Only bare C atoms and chains become graphite, so any other fragments can jam the face, and delay that by over 100 K.", "rev-vdW-DF2": 323.0, "r²SCAN+rVV10": 323.0, "optB88-vdW": 323.0, "RPBE": 323.0}, {"member": "Rh(acac)(CO)2", "note": "Perhaps lower in rev-vdW-DF2, r²SCAN+rVV10, optB88-vdW and RPBE. In the model all sites are alike, and each fragment and top has the best place that was found, so on this face every site can act as the step's edge, and the terraces have no paths of their own. As the precursor lands, a ligand already lets go of much of its hold on the metal, so its binding includes that, and its first barriers aren't those of the whole molecule. Whether a search finds such a form is partly chance, and can make similar precursors' binding differ by over 2 eV. The precursor's carbon has no sink in the model's main runs, so any that stays shuts the face, and limits the growth by assumption. A lack of deposition by the precursor alone, or a window's upper end, is therefore no sign that it's stable. Only bare C atoms and chains become graphite, so any other fragments can jam the face, and delay that by over 100 K. Near or below the simulated amounts of C* and O*, DFT's layers rebuild the face or react, so their saturation is unsure, and a real face may go on reacting.", "rev-vdW-DF2": 323.0, "r²SCAN+rVV10": 323.0, "optB88-vdW": 323.0, "RPBE": 323.0}, {"member": "Rh(acac)(cod)", "note": "Perhaps lower in rev-vdW-DF2, r²SCAN+rVV10, optB88-vdW and RPBE. In the model all sites are alike, and each fragment and top has the best place that was found, so on this face every site can act as the step's edge, and the terraces have no paths of their own. As the precursor lands, a ligand already lets go of much of its hold on the metal, so its binding includes that, and its first barriers aren't those of the whole molecule. Whether a search finds such a form is partly chance, and can make similar precursors' binding differ by over 2 eV. The precursor's carbon has no sink in the model's main runs, so any that stays shuts the face, and limits the growth by assumption. A lack of deposition by the precursor alone, or a window's upper end, is therefore no sign that it's stable. In the other limit, if its carbon can also become graphite with no barrier, which may be too easy, the precursor alone first goes on depositing at 275 °C in rev-vdW-DF2. Only bare C atoms and chains become graphite, so any other fragments can jam the face, and delay that by over 100 K. Near or below the simulated amounts of O*, DFT's layers rebuild the face or react, so their saturation is unsure, and a real face may go on reacting.", "rev-vdW-DF2": 323.0, "r²SCAN+rVV10": 323.0, "optB88-vdW": 323.0, "RPBE": 323.0}, {"member": "Rh(acac)3", "note": "None up to 923 K in RPBE. Perhaps lower in rev-vdW-DF2, r²SCAN+rVV10 and optB88-vdW. In the model all sites are alike, and each fragment and top has the best place that was found, so on this face every site can act as the step's edge, and the terraces have no paths of their own. The precursor's carbon has no sink in the model's main runs, so any that stays shuts the face, and limits the growth by assumption. A lack of deposition by the precursor alone, or a window's upper end, is therefore no sign that it's stable. In the other limit, if its carbon can also become graphite with no barrier, which may be too easy, the precursor alone first goes on depositing at 200 °C in rev-vdW-DF2. Only bare C atoms and chains become graphite, so any other fragments can jam the face, and delay that by over 100 K. Near or below the simulated amounts of C* and O*, DFT's layers rebuild the face or react, so their saturation is unsure, and a real face may go on reacting.", "rev-vdW-DF2": 323.0, "r²SCAN+rVV10": 323.0, "optB88-vdW": 323.0}, {"member": "Rh(cod)Cp", "note": "None up to 923 K in RPBE. Perhaps lower in rev-vdW-DF2, r²SCAN+rVV10 and optB88-vdW. In the model all sites are alike, and each fragment and top has the best place that was found, so on this face every site can act as the step's edge, and the terraces have no paths of their own. As the precursor lands, a ligand already lets go of much of its hold on the metal, so its binding includes that, and its first barriers aren't those of the whole molecule. Whether a search finds such a form is partly chance, and can make similar precursors' binding differ by over 2 eV. The precursor's carbon has no sink in the model's main runs, so any that stays shuts the face, and limits the growth by assumption. A lack of deposition by the precursor alone, or a window's upper end, is therefore no sign that it's stable. In the other limit, if its carbon can also become graphite with no barrier, which may be too easy, the precursor alone first goes on depositing at 300 °C in rev-vdW-DF2. Only bare C atoms and chains become graphite, so any other fragments can jam the face, and delay that by over 100 K.", "rev-vdW-DF2": 323.0, "r²SCAN+rVV10": 323.0, "optB88-vdW": 323.0}, {"member": "Rh(hfac)(CO)2", "note": "Perhaps lower in rev-vdW-DF2, r²SCAN+rVV10, optB88-vdW and RPBE. In the model all sites are alike, and each fragment and top has the best place that was found, so on this face every site can act as the step's edge, and the terraces have no paths of their own. As the precursor lands, a ligand already lets go of much of its hold on the metal, so its binding includes that, and its first barriers aren't those of the whole molecule. Whether a search finds such a form is partly chance, and can make similar precursors' binding differ by over 2 eV. The precursor's carbon has no sink in the model's main runs, so any that stays shuts the face, and limits the growth by assumption. A lack of deposition by the precursor alone, or a window's upper end, is therefore no sign that it's stable. In the other limit, if its carbon can also become graphite with no barrier, which may be too easy, the precursor alone still stops up to 650 °C in rev-vdW-DF2. Other residues, or fragments that don't reach bare C, can still shut the face, so that is no sign of stability either. Near or below the simulated amounts of O*, DFT's layers rebuild the face or react, so their saturation is unsure, and a real face may go on reacting.", "rev-vdW-DF2": 323.0, "r²SCAN+rVV10": 323.0, "optB88-vdW": 323.0, "RPBE": 323.0}, {"member": "RhCp(CO)2", "note": "Perhaps lower in rev-vdW-DF2, r²SCAN+rVV10 and optB88-vdW. In the model all sites are alike, and each fragment and top has the best place that was found, so on this face every site can act as the step's edge, and the terraces have no paths of their own. As the precursor lands, a ligand already lets go of much of its hold on the metal, so its binding includes that, and its first barriers aren't those of the whole molecule. Whether a search finds such a form is partly chance, and can make similar precursors' binding differ by over 2 eV. The precursor's carbon has no sink in the model's main runs, so any that stays shuts the face, and limits the growth by assumption. A lack of deposition by the precursor alone, or a window's upper end, is therefore no sign that it's stable. In the other limit, if its carbon can also become graphite with no barrier, which may be too easy, the precursor alone first goes on depositing at 350 °C in rev-vdW-DF2. Only bare C atoms and chains become graphite, so any other fragments can jam the face, and delay that by over 100 K. Near or below the simulated amounts of O*, DFT's layers rebuild the face or react, so their saturation is unsure, and a real face may go on reacting.", "rev-vdW-DF2": 323.0, "r²SCAN+rVV10": 323.0, "optB88-vdW": 323.0, "RPBE": 373.0}, {"member": "[RhCl(CO)2]2", "note": "None up to 923 K in rev-vdW-DF2, r²SCAN+rVV10, optB88-vdW and RPBE. In the model all sites are alike, and each fragment and top has the best place that was found, so on this face every site can act as the step's edge, and the terraces have no paths of their own. The precursor's carbon has no sink in the model's main runs, so any that stays shuts the face, and limits the growth by assumption. A lack of deposition by the precursor alone, or a window's upper end, is therefore no sign that it's stable. In the other limit, if its carbon can also become graphite with no barrier, which may be too easy, the precursor alone first goes on depositing at 175 °C in rev-vdW-DF2. Only bare C atoms and chains become graphite, so any other fragments can jam the face, and delay that by over 100 K. RhCl3 (which is assumed to be as volatile as RhI3) leaves as fast as its vapour pressure in the model allows at 475 to 575 °C in rev-vdW-DF2; 550 to 650 °C in r²SCAN+rVV10; 525 to 650 °C in optB88-vdW. That rate is an upper bound, and the pressure can be several powers of ten off, so any etching, onset or end of growth there is unsure. Near or below the simulated amounts of O*, DFT's layers rebuild the face or react, so their saturation is unsure, and a real face may go on reacting."}], "agreement": {"all methods but RPBE": {"on_each_member's_sign": {"agree": 14, "disagree": 0}, "on_each_pair's_order": {"agree": 0, "disagree": 0, "too_close_to_tell": 91}}, "all methods": {"on_each_member's_sign": {"agree": 14, "disagree": 0}, "on_each_pair's_order": {"agree": 0, "disagree": 0, "too_close_to_tell": 91}}, "r²SCAN+rVV10 against rev-vdW-DF2": {"on_each_member's_sign": {"agree": 14, "disagree": 0}, "on_each_pair's_order": {"agree": 0, "disagree": 0, "too_close_to_tell": 91}, "mean_difference": 0.0, "mean_absolute_difference_as_percent_of_the_mean_size": 0.0, "mean_absolute_difference_in_changes_between_members_as_percent_of_their_mean_size": null}, "optB88-vdW against rev-vdW-DF2": {"on_each_member's_sign": {"agree": 14, "disagree": 0}, "on_each_pair's_order": {"agree": 0, "disagree": 0, "too_close_to_tell": 91}, "mean_difference": 0.0, "mean_absolute_difference_as_percent_of_the_mean_size": 0.0, "mean_absolute_difference_in_changes_between_members_as_percent_of_their_mean_size": null}, "RPBE against rev-vdW-DF2": {"on_each_member's_sign": {"agree": 10, "disagree": 0}, "on_each_pair's_order": {"agree": 0, "disagree": 0, "too_close_to_tell": 45}, "mean_difference": 7.5, "mean_absolute_difference_as_percent_of_the_mean_size": 2.3, "mean_absolute_difference_in_changes_between_members_as_percent_of_their_mean_size": null}}}, {"quantity": "the lowest temperature at which the precursor by itself goes on depositing if its carbon can also become graphite with no barrier, in K", "methods_and_checks": ["Our own mean-field simulations of thermal ALD on one face of the film, every 25 °C from 50 to 650 °C, with rate constants from plane-wave DFT: rev-vdW-DF2's structures and vibrations, and each functional's single points. Doses are 10 Pa of the precursor for 2 s and 100 Pa of each co-reactant for 10 s. optB88-vdW is close kin to rev-vdW-DF2, and RPBE has no dispersion, which can give a molecule a false barrier to landing. The model has only the film's own surface and buries free carbon only where a quantity says so, so it can miss the decomposition that ends a real window. It assumes that by-products never return, so that an uphill cycle can run, that a dose of Si or B limits itself, and that just one layer of a compound film can react in a cycle, and mixes freely. It also assumes that H and a co-reactant's own species don't crowd the precursor's, though in DFT's layers they do. Many windows rest on that, so a note gives rev-vdW-DF2's value with shared crowding where it differs. Each cycle has its own list of steps, whose choice can change a carbon-bearing precursor's growth hundreds of times, and decide whether there is any. A full layer can jam, since a step's products need their whole size in it, which can give a false lack of growth. Growth can be very sensitive to those sizes: making one residue 7% smaller cut one cycle's a hundredfold, and giving fragments that differ only in H their own sizes, in place of one, moved some onsets by over 200 K, in several functionals alike. Growth counts as the film's where it's near its composition, the precursor doesn't go on depositing with its residues, and no one foreign solid stays favoured, with over one atom a nm² of its foreign elements on the face, through all the doses (in unlimited growth, the precursor's) of the last cycle, or of most of the last ones where they swing. One usually is after some dose, so a real film may be impure. Growth doesn't count as self-limited where a longer dose of the precursor, or of a co-reactant with Al or Zn, was found to raise the deposit steeply, to several layers. All four functionals put every checked deposition from a halide, a carbonyl or RuO4 too far uphill, by about half of its enthalpy's mean size, so a lack of growth, or etching, may be false even where they agree. This model missed our pass mark against published processes (70% of each outcome right, and temperatures within 50 K, better than guessing their median and 75% in order). So did an earlier version, whose cases guided its changes. It ran at its own doses, on flat faces, and is fitted to no case, but wasn't built blind to any. Growth counted, self-limited or not, at any temperature that the paper tried, unless one foreign solid stayed favoured. The figures are rev-vdW-DF2's. Its new cases are too few for a pass. Of 6 processes that grew the metal, it grew it in 3, but all of those are just old cases with one more dose. In 6 that grew an oxide or a nitride, it grew no metal, but nothing else either. For 7 precursors, its temperatures of decomposition were a mean 219 K from the published ones (42% of the absolute temperature; +162 K with its sign), or 120 K (23%; +40 K) if their carbon can become graphite, against 85 K for guessing their median. Many of the published ones are only upper bounds, and one is disputed. On the old cases, which are no test of the changes, it grew the metal in 19 of the 24 that did (RPBE in 4, and rev-vdW-DF2 in 2 if every adsorbate crowds every other), and wrongly in 3 of the 11 that didn't. It was off by 78 K (16%; +58 K) in 18 lowest reported temperatures of growth, against 47 K for guessing, and by 267 K (50%; +255 K) in 8 of decomposition, or 126 K (24%; +37 K) with graphite, against 86 K. Temperatures outside 50 to 650 °C count as those ends, and without graphite 9 of the 15 precursors didn't decompose below 650 °C. Most of the processes that grew the metal burn the ligands of Ru, Rh or Ir, and none confirms the model's growth from a chloride, or of a silicide or an aluminide. The model also missed our pass mark on published processes for Co, Cu, Ni, Pt, W and four nitrides, with no silicide or aluminide among them. They were listed beforehand, but the model was then changed after runs on closely related cycles, and a few weren't calculated. In rev-vdW-DF2 it grew the metal in 13 of 15 that did (7 if every adsorbate crowds every other, and 4 in RPBE), though two of those were only a Cu precursor's own decomposition. The count stayed at 13 until more of nitrogen's steps were added, which made it 14, but that came after these results had been seen, so the gain is no test. It grew the metal in just 2 of 12 more that had been set aside as poorer tests. It grew a conducting nitride in 2 of 10 that did, and only from 450 °C. Of 28 that gave an oxide, another nitride or nothing, it wrongly grew the conductor in 11 (4 with that crowding), and nothing in 14. With O₂ or O₃ as the only co-reactant, all 12 processes of Co, Cu, Ni and W really gave oxides, but it gave the metal in 7. It was off by a mean 122 K (23% of the absolute temperature; +89 K with its sign) in 11 lowest reported temperatures of growth, most of all on the nitrides, against 79 K for guessing their median. In 11 temperatures of decomposition, many only bounds and none on Cu or Ni, it was off by 264 K (51%; +264 K), or 135 K (26%; +84 K) with graphite, against 66 K. Those figures count as 650 °C the 2 that didn't grow below that, and the 7 that didn't decompose (1 with graphite)."], "members": [{"member": "Rh(C2H4)2(acac)", "note": "No temperature can be given in RPBE. In the model all sites are alike, and each fragment and top has the best place that was found, so on this face every site can act as the step's edge, and the terraces have no paths of their own. The precursor's carbon has no sink in the model's main runs, so any that stays shuts the face, and limits the growth by assumption. A lack of deposition by the precursor alone, or a window's upper end, is therefore no sign that it's stable. In the other limit, if its carbon can also become graphite with no barrier, which may be too easy, the precursor alone first goes on depositing at 150 °C in rev-vdW-DF2. Only bare C atoms and chains become graphite, so any other fragments can jam the face, and delay that by over 100 K. Near or below the simulated amounts of C* and O*, DFT's layers rebuild the face or react, so their saturation is unsure, and a real face may go on reacting.", "rev-vdW-DF2": 423.0, "optB88-vdW": 423.0}, {"member": "Rh(C2H4)2Cp", "note": "With shared crowding, 473 K. In the model all sites are alike, and each fragment and top has the best place that was found, so on this face every site can act as the step's edge, and the terraces have no paths of their own. As the precursor lands, a ligand already lets go of much of its hold on the metal, so its binding includes that, and its first barriers aren't those of the whole molecule. Whether a search finds such a form is partly chance, and can make similar precursors' binding differ by over 2 eV. The precursor's carbon has no sink in the model's main runs, so any that stays shuts the face, and limits the growth by assumption. A lack of deposition by the precursor alone, or a window's upper end, is therefore no sign that it's stable. In the other limit, if its carbon can also become graphite with no barrier, which may be too easy, the precursor alone first goes on depositing at 325 °C in rev-vdW-DF2. Only bare C atoms and chains become graphite, so any other fragments can jam the face, and delay that by over 100 K.", "rev-vdW-DF2": 598.0, "r²SCAN+rVV10": 648.0, "optB88-vdW": 623.0}, {"member": "Rh(CH2CHCH2)(CO)2", "note": "In the model all sites are alike, and each fragment and top has the best place that was found, so on this face every site can act as the step's edge, and the terraces have no paths of their own. As the precursor lands, a ligand already lets go of much of its hold on the metal, so its binding includes that, and its first barriers aren't those of the whole molecule. Whether a search finds such a form is partly chance, and can make similar precursors' binding differ by over 2 eV. The precursor's carbon has no sink in the model's main runs, so any that stays shuts the face, and limits the growth by assumption. A lack of deposition by the precursor alone, or a window's upper end, is therefore no sign that it's stable. In the other limit, if its carbon can also become graphite with no barrier, which may be too easy, the precursor alone first goes on depositing at 200 °C in rev-vdW-DF2. Only bare C atoms and chains become graphite, so any other fragments can jam the face, and delay that by over 100 K. Near or below the simulated amounts of O*, DFT's layers rebuild the face or react, so their saturation is unsure, and a real face may go on reacting.", "rev-vdW-DF2": 473.0, "r²SCAN+rVV10": 473.0, "optB88-vdW": 498.0}, {"member": "Rh(CH2CHCH2)3", "note": "In the model all sites are alike, and each fragment and top has the best place that was found, so on this face every site can act as the step's edge, and the terraces have no paths of their own. As the precursor lands, a ligand already lets go of much of its hold on the metal, so its binding includes that, and its first barriers aren't those of the whole molecule. Whether a search finds such a form is partly chance, and can make similar precursors' binding differ by over 2 eV. The precursor's carbon has no sink in the model's main runs, so any that stays shuts the face, and limits the growth by assumption. A lack of deposition by the precursor alone, or a window's upper end, is therefore no sign that it's stable. In the other limit, if its carbon can also become graphite with no barrier, which may be too easy, the precursor alone first goes on depositing at 225 °C in rev-vdW-DF2. Only bare C atoms and chains become graphite, so any other fragments can jam the face, and delay that by over 100 K.", "rev-vdW-DF2": 498.0, "r²SCAN+rVV10": 498.0, "optB88-vdW": 523.0, "RPBE": 473.0}, {"member": "Rh(CH2CHCHCH2)Cp", "note": "With shared crowding, 473 K. In the model all sites are alike, and each fragment and top has the best place that was found, so on this face every site can act as the step's edge, and the terraces have no paths of their own. As the precursor lands, a ligand already lets go of much of its hold on the metal, so its binding includes that, and its first barriers aren't those of the whole molecule. Whether a search finds such a form is partly chance, and can make similar precursors' binding differ by over 2 eV. The precursor's carbon has no sink in the model's main runs, so any that stays shuts the face, and limits the growth by assumption. A lack of deposition by the precursor alone, or a window's upper end, is therefore no sign that it's stable. In the other limit, if its carbon can also become graphite with no barrier, which may be too easy, the precursor alone first goes on depositing at 325 °C in rev-vdW-DF2. Only bare C atoms and chains become graphite, so any other fragments can jam the face, and delay that by over 100 K.", "rev-vdW-DF2": 598.0, "r²SCAN+rVV10": 648.0, "optB88-vdW": 623.0, "RPBE": 523.0}, {"member": "Rh(EtCp)(chd)", "note": "Perhaps lower in RPBE. That run has only the shared steps, and may crowd the precursor's own O, N or Si differently, so either result may be false. In the model all sites are alike, and each fragment and top has the best place that was found, so on this face every site can act as the step's edge, and the terraces have no paths of their own. As the precursor lands, a ligand already lets go of much of its hold on the metal, so its binding includes that, and its first barriers aren't those of the whole molecule. Whether a search finds such a form is partly chance, and can make similar precursors' binding differ by over 2 eV. The precursor's carbon has no sink in the model's main runs, so any that stays shuts the face, and limits the growth by assumption. A lack of deposition by the precursor alone, or a window's upper end, is therefore no sign that it's stable. In the other limit, if its carbon can also become graphite with no barrier, which may be too easy, the precursor alone first goes on depositing at 275 °C in rev-vdW-DF2. Only bare C atoms and chains become graphite, so any other fragments can jam the face, and delay that by over 100 K.", "rev-vdW-DF2": 548.0, "r²SCAN+rVV10": 573.0, "optB88-vdW": 548.0, "RPBE": 323.0}, {"member": "Rh(EtCp)(cod)", "note": "No temperature can be given in RPBE. Its outcome depends on steps whose tops weren't found. In the model all sites are alike, and each fragment and top has the best place that was found, so on this face every site can act as the step's edge, and the terraces have no paths of their own. As the precursor lands, a ligand already lets go of much of its hold on the metal, so its binding includes that, and its first barriers aren't those of the whole molecule. Whether a search finds such a form is partly chance, and can make similar precursors' binding differ by over 2 eV. The precursor's carbon has no sink in the model's main runs, so any that stays shuts the face, and limits the growth by assumption. A lack of deposition by the precursor alone, or a window's upper end, is therefore no sign that it's stable. In the other limit, if its carbon can also become graphite with no barrier, which may be too easy, the precursor alone first goes on depositing at 275 °C in rev-vdW-DF2. Only bare C atoms and chains become graphite, so any other fragments can jam the face, and delay that by over 100 K.", "rev-vdW-DF2": 548.0, "r²SCAN+rVV10": 573.0, "optB88-vdW": 548.0}, {"member": "Rh(MeCp)(chd)", "note": "No temperature can be given in RPBE. Perhaps lower in optB88-vdW. With shared crowding, 323 K. In the model all sites are alike, and each fragment and top has the best place that was found, so on this face every site can act as the step's edge, and the terraces have no paths of their own. As the precursor lands, a ligand already lets go of much of its hold on the metal, so its binding includes that, and its first barriers aren't those of the whole molecule. Whether a search finds such a form is partly chance, and can make similar precursors' binding differ by over 2 eV. The precursor's carbon has no sink in the model's main runs, so any that stays shuts the face, and limits the growth by assumption. A lack of deposition by the precursor alone, or a window's upper end, is therefore no sign that it's stable. In the other limit, if its carbon can also become graphite with no barrier, which may be too easy, the precursor alone first goes on depositing at 100 °C in rev-vdW-DF2. Only bare C atoms and chains become graphite, so any other fragments can jam the face, and delay that by over 100 K.", "rev-vdW-DF2": 373.0, "r²SCAN+rVV10": 548.0, "optB88-vdW": 323.0}, {"member": "Rh(acac)(CO)2", "note": "In the model all sites are alike, and each fragment and top has the best place that was found, so on this face every site can act as the step's edge, and the terraces have no paths of their own. As the precursor lands, a ligand already lets go of much of its hold on the metal, so its binding includes that, and its first barriers aren't those of the whole molecule. Whether a search finds such a form is partly chance, and can make similar precursors' binding differ by over 2 eV. The precursor's carbon has no sink in the model's main runs, so any that stays shuts the face, and limits the growth by assumption. A lack of deposition by the precursor alone, or a window's upper end, is therefore no sign that it's stable. Only bare C atoms and chains become graphite, so any other fragments can jam the face, and delay that by over 100 K. Near or below the simulated amounts of C* and O*, DFT's layers rebuild the face or react, so their saturation is unsure, and a real face may go on reacting.", "rev-vdW-DF2": 398.0, "r²SCAN+rVV10": 423.0, "optB88-vdW": 423.0, "RPBE": 398.0}, {"member": "Rh(acac)(cod)", "note": "No temperature can be given in RPBE. In the model all sites are alike, and each fragment and top has the best place that was found, so on this face every site can act as the step's edge, and the terraces have no paths of their own. As the precursor lands, a ligand already lets go of much of its hold on the metal, so its binding includes that, and its first barriers aren't those of the whole molecule. Whether a search finds such a form is partly chance, and can make similar precursors' binding differ by over 2 eV. The precursor's carbon has no sink in the model's main runs, so any that stays shuts the face, and limits the growth by assumption. A lack of deposition by the precursor alone, or a window's upper end, is therefore no sign that it's stable. In the other limit, if its carbon can also become graphite with no barrier, which may be too easy, the precursor alone first goes on depositing at 275 °C in rev-vdW-DF2. Only bare C atoms and chains become graphite, so any other fragments can jam the face, and delay that by over 100 K. Near or below the simulated amounts of O*, DFT's layers rebuild the face or react, so their saturation is unsure, and a real face may go on reacting.", "rev-vdW-DF2": 548.0, "r²SCAN+rVV10": 623.0, "optB88-vdW": 523.0}, {"member": "Rh(acac)3", "note": "No temperature can be given in RPBE. In the model all sites are alike, and each fragment and top has the best place that was found, so on this face every site can act as the step's edge, and the terraces have no paths of their own. The precursor's carbon has no sink in the model's main runs, so any that stays shuts the face, and limits the growth by assumption. A lack of deposition by the precursor alone, or a window's upper end, is therefore no sign that it's stable. In the other limit, if its carbon can also become graphite with no barrier, which may be too easy, the precursor alone first goes on depositing at 200 °C in rev-vdW-DF2. Only bare C atoms and chains become graphite, so any other fragments can jam the face, and delay that by over 100 K. Near or below the simulated amounts of C* and O*, DFT's layers rebuild the face or react, so their saturation is unsure, and a real face may go on reacting.", "rev-vdW-DF2": 473.0, "r²SCAN+rVV10": 523.0, "optB88-vdW": 473.0}, {"member": "Rh(cod)Cp", "note": "No temperature can be given in RPBE. With shared crowding, 598 K. In the model all sites are alike, and each fragment and top has the best place that was found, so on this face every site can act as the step's edge, and the terraces have no paths of their own. As the precursor lands, a ligand already lets go of much of its hold on the metal, so its binding includes that, and its first barriers aren't those of the whole molecule. Whether a search finds such a form is partly chance, and can make similar precursors' binding differ by over 2 eV. The precursor's carbon has no sink in the model's main runs, so any that stays shuts the face, and limits the growth by assumption. A lack of deposition by the precursor alone, or a window's upper end, is therefore no sign that it's stable. In the other limit, if its carbon can also become graphite with no barrier, which may be too easy, the precursor alone first goes on depositing at 300 °C in rev-vdW-DF2. Only bare C atoms and chains become graphite, so any other fragments can jam the face, and delay that by over 100 K.", "rev-vdW-DF2": 573.0, "r²SCAN+rVV10": 623.0, "optB88-vdW": 598.0}, {"member": "Rh(hfac)(CO)2", "note": "No temperature can be given in rev-vdW-DF2, optB88-vdW and RPBE. In the model all sites are alike, and each fragment and top has the best place that was found, so on this face every site can act as the step's edge, and the terraces have no paths of their own. As the precursor lands, a ligand already lets go of much of its hold on the metal, so its binding includes that, and its first barriers aren't those of the whole molecule. Whether a search finds such a form is partly chance, and can make similar precursors' binding differ by over 2 eV. The precursor's carbon has no sink in the model's main runs, so any that stays shuts the face, and limits the growth by assumption. A lack of deposition by the precursor alone, or a window's upper end, is therefore no sign that it's stable. In the other limit, if its carbon can also become graphite with no barrier, which may be too easy, the precursor alone still stops up to 650 °C in rev-vdW-DF2. Other residues, or fragments that don't reach bare C, can still shut the face, so that is no sign of stability either. Near or below the simulated amounts of O*, DFT's layers rebuild the face or react, so their saturation is unsure, and a real face may go on reacting.", "r²SCAN+rVV10": 923.0}, {"member": "RhCp(CO)2", "note": "With shared crowding, 498 K. In the model all sites are alike, and each fragment and top has the best place that was found, so on this face every site can act as the step's edge, and the terraces have no paths of their own. As the precursor lands, a ligand already lets go of much of its hold on the metal, so its binding includes that, and its first barriers aren't those of the whole molecule. Whether a search finds such a form is partly chance, and can make similar precursors' binding differ by over 2 eV. The precursor's carbon has no sink in the model's main runs, so any that stays shuts the face, and limits the growth by assumption. A lack of deposition by the precursor alone, or a window's upper end, is therefore no sign that it's stable. In the other limit, if its carbon can also become graphite with no barrier, which may be too easy, the precursor alone first goes on depositing at 350 °C in rev-vdW-DF2. Only bare C atoms and chains become graphite, so any other fragments can jam the face, and delay that by over 100 K. Near or below the simulated amounts of O*, DFT's layers rebuild the face or react, so their saturation is unsure, and a real face may go on reacting.", "rev-vdW-DF2": 623.0, "r²SCAN+rVV10": 673.0, "optB88-vdW": 623.0, "RPBE": 573.0}, {"member": "[RhCl(CO)2]2", "note": "In the model all sites are alike, and each fragment and top has the best place that was found, so on this face every site can act as the step's edge, and the terraces have no paths of their own. The precursor's carbon has no sink in the model's main runs, so any that stays shuts the face, and limits the growth by assumption. A lack of deposition by the precursor alone, or a window's upper end, is therefore no sign that it's stable. In the other limit, if its carbon can also become graphite with no barrier, which may be too easy, the precursor alone first goes on depositing at 175 °C in rev-vdW-DF2. Only bare C atoms and chains become graphite, so any other fragments can jam the face, and delay that by over 100 K. RhCl3 (which is assumed to be as volatile as RhI3) leaves as fast as its vapour pressure in the model allows at 475 to 575 °C in rev-vdW-DF2; 550 to 650 °C in r²SCAN+rVV10; 525 to 650 °C in optB88-vdW. That rate is an upper bound, and the pressure can be several powers of ten off, so any etching, onset or end of growth there is unsure. Near or below the simulated amounts of O*, DFT's layers rebuild the face or react, so their saturation is unsure, and a real face may go on reacting.", "r²SCAN+rVV10": 498.0, "optB88-vdW": 473.0, "RPBE": 423.0}]}, {"quantity": "the width of the film's window of self-limited growth up to 400 °C, in K (25 for each temperature in it)", "methods_and_checks": ["Our own mean-field simulations of thermal ALD on one face of the film, every 25 °C from 50 to 650 °C, with rate constants from plane-wave DFT: rev-vdW-DF2's structures and vibrations, and each functional's single points. Doses are 10 Pa of the precursor for 2 s and 100 Pa of each co-reactant for 10 s. optB88-vdW is close kin to rev-vdW-DF2, and RPBE has no dispersion, which can give a molecule a false barrier to landing. The model has only the film's own surface and buries free carbon only where a quantity says so, so it can miss the decomposition that ends a real window. It assumes that by-products never return, so that an uphill cycle can run, that a dose of Si or B limits itself, and that just one layer of a compound film can react in a cycle, and mixes freely. It also assumes that H and a co-reactant's own species don't crowd the precursor's, though in DFT's layers they do. Many windows rest on that, so a note gives rev-vdW-DF2's value with shared crowding where it differs. Each cycle has its own list of steps, whose choice can change a carbon-bearing precursor's growth hundreds of times, and decide whether there is any. A full layer can jam, since a step's products need their whole size in it, which can give a false lack of growth. Growth can be very sensitive to those sizes: making one residue 7% smaller cut one cycle's a hundredfold, and giving fragments that differ only in H their own sizes, in place of one, moved some onsets by over 200 K, in several functionals alike. Growth counts as the film's where it's near its composition, the precursor doesn't go on depositing with its residues, and no one foreign solid stays favoured, with over one atom a nm² of its foreign elements on the face, through all the doses (in unlimited growth, the precursor's) of the last cycle, or of most of the last ones where they swing. One usually is after some dose, so a real film may be impure. Growth doesn't count as self-limited where a longer dose of the precursor, or of a co-reactant with Al or Zn, was found to raise the deposit steeply, to several layers. All four functionals put every checked deposition from a halide, a carbonyl or RuO4 too far uphill, by about half of its enthalpy's mean size, so a lack of growth, or etching, may be false even where they agree. This model missed our pass mark against published processes (70% of each outcome right, and temperatures within 50 K, better than guessing their median and 75% in order). So did an earlier version, whose cases guided its changes. It ran at its own doses, on flat faces, and is fitted to no case, but wasn't built blind to any. Growth counted, self-limited or not, at any temperature that the paper tried, unless one foreign solid stayed favoured. The figures are rev-vdW-DF2's. Its new cases are too few for a pass. Of 6 processes that grew the metal, it grew it in 3, but all of those are just old cases with one more dose. In 6 that grew an oxide or a nitride, it grew no metal, but nothing else either. For 7 precursors, its temperatures of decomposition were a mean 219 K from the published ones (42% of the absolute temperature; +162 K with its sign), or 120 K (23%; +40 K) if their carbon can become graphite, against 85 K for guessing their median. Many of the published ones are only upper bounds, and one is disputed. On the old cases, which are no test of the changes, it grew the metal in 19 of the 24 that did (RPBE in 4, and rev-vdW-DF2 in 2 if every adsorbate crowds every other), and wrongly in 3 of the 11 that didn't. It was off by 78 K (16%; +58 K) in 18 lowest reported temperatures of growth, against 47 K for guessing, and by 267 K (50%; +255 K) in 8 of decomposition, or 126 K (24%; +37 K) with graphite, against 86 K. Temperatures outside 50 to 650 °C count as those ends, and without graphite 9 of the 15 precursors didn't decompose below 650 °C. Most of the processes that grew the metal burn the ligands of Ru, Rh or Ir, and none confirms the model's growth from a chloride, or of a silicide or an aluminide. The model also missed our pass mark on published processes for Co, Cu, Ni, Pt, W and four nitrides, with no silicide or aluminide among them. They were listed beforehand, but the model was then changed after runs on closely related cycles, and a few weren't calculated. In rev-vdW-DF2 it grew the metal in 13 of 15 that did (7 if every adsorbate crowds every other, and 4 in RPBE), though two of those were only a Cu precursor's own decomposition. The count stayed at 13 until more of nitrogen's steps were added, which made it 14, but that came after these results had been seen, so the gain is no test. It grew the metal in just 2 of 12 more that had been set aside as poorer tests. It grew a conducting nitride in 2 of 10 that did, and only from 450 °C. Of 28 that gave an oxide, another nitride or nothing, it wrongly grew the conductor in 11 (4 with that crowding), and nothing in 14. With O₂ or O₃ as the only co-reactant, all 12 processes of Co, Cu, Ni and W really gave oxides, but it gave the metal in 7. It was off by a mean 122 K (23% of the absolute temperature; +89 K with its sign) in 11 lowest reported temperatures of growth, most of all on the nitrides, against 79 K for guessing their median. In 11 temperatures of decomposition, many only bounds and none on Cu or Ni, it was off by 264 K (51%; +264 K), or 135 K (26%; +84 K) with graphite, against 66 K. Those figures count as 650 °C the 2 that didn't grow below that, and the 7 that didn't decompose (1 with graphite)."], "members": [{"member": "Rh(C2H4)2(acac)", "note": "With shared crowding, 0 K. The precursor's own deposition leaves 75 K of rev-vdW-DF2's window if its carbon can also become graphite with no barrier. At 250 °C rev-vdW-DF2 favours solid C after Rh(C2H4)2(acac), by 0.89 eV an atom; and RhO2 after O3, by 1.07 eV an atom. The model keeps such atoms on top, for another dose to remove, so a real film may be less pure, or that solid. In the model all sites are alike, and each fragment and top has the best place that was found, so on this face every site can act as the step's edge, and the terraces have no paths of their own. The precursor's carbon has no sink in the model's main runs, so any that stays shuts the face, and limits the growth by assumption. A lack of deposition by the precursor alone, or a window's upper end, is therefore no sign that it's stable. In the other limit, if its carbon can also become graphite with no barrier, which may be too easy, the precursor alone first goes on depositing at 150 °C in rev-vdW-DF2. Only bare C atoms and chains become graphite, so any other fragments can jam the face, and delay that by over 100 K. RhO2 leaves as fast as its vapour pressure in the model allows at 375 to 650 °C in RPBE. That rate is an upper bound, and the pressure can be several powers of ten off, so any etching, onset or end of growth there is unsure. At 75 °C in rev-vdW-DF2 the cycles don't settle, but swing, and their mean is given. Such swings need the model's uniform layer, and may not be real. Up to 400 °C the film is etched as RhO2 in only some functionals (375 to 400 °C in RPBE), so that may be their error. At 375 °C that gas's vapour pressure is about 1e-17 Pa in rev-vdW-DF2, 1e-23 Pa in r²SCAN+rVV10, 1e-18 Pa in optB88-vdW and 1e-5 Pa in RPBE. In rev-vdW-DF2 at 50 to 225 and 325 to 650 °C the cycles leave over 1.5 units of adsorbed oxide on each nm². It's crowded by its footprint, a rough rule on which the growth can depend strongly. Near or below the simulated amounts of C* and O*, DFT's layers rebuild the face or react, so their saturation is unsure, and a real face may go on reacting.", "rev-vdW-DF2": 350.0, "r²SCAN+rVV10": 275.0, "optB88-vdW": 350.0, "RPBE": 0.0}, {"member": "Rh(C2H4)2Cp", "note": "With shared crowding, 25 K. The precursor's own deposition leaves 175 K of rev-vdW-DF2's window if its carbon can also become graphite with no barrier. At 275 °C rev-vdW-DF2 favours solid C after Rh(C2H4)2Cp, by 0.98 eV an atom; and RhO2 after O3, by 1.03 eV an atom. The model keeps such atoms on top, for another dose to remove, so a real film may be less pure, or that solid. In the model all sites are alike, and each fragment and top has the best place that was found, so on this face every site can act as the step's edge, and the terraces have no paths of their own. As the precursor lands, a ligand already lets go of much of its hold on the metal, so its binding includes that, and its first barriers aren't those of the whole molecule. Whether a search finds such a form is partly chance, and can make similar precursors' binding differ by over 2 eV. The precursor's carbon has no sink in the model's main runs, so any that stays shuts the face, and limits the growth by assumption. A lack of deposition by the precursor alone, or a window's upper end, is therefore no sign that it's stable. In the other limit, if its carbon can also become graphite with no barrier, which may be too easy, the precursor alone first goes on depositing at 325 °C in rev-vdW-DF2. Only bare C atoms and chains become graphite, so any other fragments can jam the face, and delay that by over 100 K. RhO2 leaves as fast as its vapour pressure in the model allows at 375 to 650 °C in RPBE. That rate is an upper bound, and the pressure can be several powers of ten off, so any etching, onset or end of growth there is unsure. At 150 °C in rev-vdW-DF2; 175 to 200 °C in r²SCAN+rVV10; 175 °C in optB88-vdW the cycles don't settle, but swing, and their mean is given. Such swings need the model's uniform layer, and may not be real. Up to 400 °C the film is etched as RhO2 in only some functionals (400 °C in RPBE), so that may be their error. At 400 °C that gas's vapour pressure is about 1e-16 Pa in rev-vdW-DF2, 1e-21 Pa in r²SCAN+rVV10, 1e-17 Pa in optB88-vdW and 1e-4 Pa in RPBE. In rev-vdW-DF2 at 50 to 100, 150 to 225 and 325 to 650 °C the cycles leave over 1.5 units of adsorbed oxide on each nm². It's crowded by its footprint, a rough rule on which the growth can depend strongly. Near or below the simulated amounts of O*, DFT's layers rebuild the face or react, so their saturation is unsure, and a real face may go on reacting.", "rev-vdW-DF2": 275.0, "r²SCAN+rVV10": 250.0, "optB88-vdW": 250.0, "RPBE": 200.0}, {"member": "Rh(CH2CHCH2)(CO)2", "note": "With shared crowding, 0 K. The precursor's own deposition leaves 0 K of rev-vdW-DF2's window if its carbon can also become graphite with no barrier. At 300 °C rev-vdW-DF2 favours solid C after Rh(CH2CHCH2)(CO)2, by 1.19 eV an atom; and RhO2 after O3, by 0.99 eV an atom. The model keeps such atoms on top, for another dose to remove, so a real film may be less pure, or that solid. In the model all sites are alike, and each fragment and top has the best place that was found, so on this face every site can act as the step's edge, and the terraces have no paths of their own. As the precursor lands, a ligand already lets go of much of its hold on the metal, so its binding includes that, and its first barriers aren't those of the whole molecule. Whether a search finds such a form is partly chance, and can make similar precursors' binding differ by over 2 eV. The precursor's carbon has no sink in the model's main runs, so any that stays shuts the face, and limits the growth by assumption. A lack of deposition by the precursor alone, or a window's upper end, is therefore no sign that it's stable. In the other limit, if its carbon can also become graphite with no barrier, which may be too easy, the precursor alone first goes on depositing at 200 °C in rev-vdW-DF2. Only bare C atoms and chains become graphite, so any other fragments can jam the face, and delay that by over 100 K. RhO2 leaves as fast as its vapour pressure in the model allows at 375 to 650 °C in RPBE. That rate is an upper bound, and the pressure can be several powers of ten off, so any etching, onset or end of growth there is unsure. Growth counts as self-limited at 325 to 400 °C in RPBE, though it's unlimited at a lower temperature. Only thresholds tell the two apart, so it may still rise in step with the dose. It's crowded by its footprint, a rough rule on which the growth can depend strongly. Near or below the simulated amounts of O*, DFT's layers rebuild the face or react, so their saturation is unsure, and a real face may go on reacting.", "rev-vdW-DF2": 225.0, "r²SCAN+rVV10": 225.0, "RPBE": 200.0}, {"member": "Rh(CH2CHCH2)3", "note": "With shared crowding, 50 K. The precursor's own deposition leaves 25 K of rev-vdW-DF2's window if its carbon can also become graphite with no barrier. At 325 °C rev-vdW-DF2 favours solid C after Rh(CH2CHCH2)3, by 1.10 eV an atom; and RhO2 after O3, by 0.96 eV an atom. The model keeps such atoms on top, for another dose to remove, so a real film may be less pure, or that solid. In the model all sites are alike, and each fragment and top has the best place that was found, so on this face every site can act as the step's edge, and the terraces have no paths of their own. As the precursor lands, a ligand already lets go of much of its hold on the metal, so its binding includes that, and its first barriers aren't those of the whole molecule. Whether a search finds such a form is partly chance, and can make similar precursors' binding differ by over 2 eV. The precursor's carbon has no sink in the model's main runs, so any that stays shuts the face, and limits the growth by assumption. A lack of deposition by the precursor alone, or a window's upper end, is therefore no sign that it's stable. In the other limit, if its carbon can also become graphite with no barrier, which may be too easy, the precursor alone first goes on depositing at 225 °C in rev-vdW-DF2. Only bare C atoms and chains become graphite, so any other fragments can jam the face, and delay that by over 100 K. RhO2 leaves as fast as its vapour pressure in the model allows at 375 to 650 °C in RPBE. That rate is an upper bound, and the pressure can be several powers of ten off, so any etching, onset or end of growth there is unsure. At 200 °C in rev-vdW-DF2; 175 °C in RPBE the cycles don't settle, but swing, and their mean is given. Such swings need the model's uniform layer, and may not be real. Up to 400 °C the film is etched as RhO2 in only some functionals (400 °C in RPBE), so that may be their error. At 400 °C that gas's vapour pressure is about 1e-16 Pa in rev-vdW-DF2, 1e-21 Pa in r²SCAN+rVV10, 1e-17 Pa in optB88-vdW and 1e-4 Pa in RPBE. It's crowded by its footprint, a rough rule on which the growth can depend strongly. Near or below the simulated amounts of O*, DFT's layers rebuild the face or react, so their saturation is unsure, and a real face may go on reacting.", "rev-vdW-DF2": 200.0, "r²SCAN+rVV10": 200.0, "optB88-vdW": 150.0, "RPBE": 175.0}, {"member": "Rh(CH2CHCHCH2)Cp", "note": "With shared crowding, 50 K. The precursor's own deposition leaves 50 K of rev-vdW-DF2's window if its carbon can also become graphite with no barrier. At 350 °C rev-vdW-DF2 favours solid C after Rh(CH2CHCHCH2)Cp, by 0.60 eV an atom; and RhO2 after O3, by 0.93 eV an atom. The model keeps such atoms on top, for another dose to remove, so a real film may be less pure, or that solid. In the model all sites are alike, and each fragment and top has the best place that was found, so on this face every site can act as the step's edge, and the terraces have no paths of their own. As the precursor lands, a ligand already lets go of much of its hold on the metal, so its binding includes that, and its first barriers aren't those of the whole molecule. Whether a search finds such a form is partly chance, and can make similar precursors' binding differ by over 2 eV. The precursor's carbon has no sink in the model's main runs, so any that stays shuts the face, and limits the growth by assumption. A lack of deposition by the precursor alone, or a window's upper end, is therefore no sign that it's stable. In the other limit, if its carbon can also become graphite with no barrier, which may be too easy, the precursor alone first goes on depositing at 325 °C in rev-vdW-DF2. Only bare C atoms and chains become graphite, so any other fragments can jam the face, and delay that by over 100 K. RhO2 leaves as fast as its vapour pressure in the model allows at 375 to 650 °C in RPBE. That rate is an upper bound, and the pressure can be several powers of ten off, so any etching, onset or end of growth there is unsure. It's crowded by its footprint, a rough rule on which the growth can depend strongly. Near or below the simulated amounts of O*, DFT's layers rebuild the face or react, so their saturation is unsure, and a real face may go on reacting.", "rev-vdW-DF2": 150.0, "optB88-vdW": 200.0, "RPBE": 175.0}, {"member": "Rh(EtCp)(chd)", "note": "With shared crowding, 25 K. At 275 °C rev-vdW-DF2 favours solid C after Rh(EtCp)(chd), by 0.60 eV an atom; and RhO2 after O3, by 1.03 eV an atom. The model keeps such atoms on top, for another dose to remove, so a real film may be less pure, or that solid. That run has only the shared steps, and may crowd the precursor's own O, N or Si differently, so either result may be false. In the model all sites are alike, and each fragment and top has the best place that was found, so on this face every site can act as the step's edge, and the terraces have no paths of their own. As the precursor lands, a ligand already lets go of much of its hold on the metal, so its binding includes that, and its first barriers aren't those of the whole molecule. Whether a search finds such a form is partly chance, and can make similar precursors' binding differ by over 2 eV. The precursor's carbon has no sink in the model's main runs, so any that stays shuts the face, and limits the growth by assumption. A lack of deposition by the precursor alone, or a window's upper end, is therefore no sign that it's stable. In the other limit, if its carbon can also become graphite with no barrier, which may be too easy, the precursor alone first goes on depositing at 275 °C in rev-vdW-DF2. Only bare C atoms and chains become graphite, so any other fragments can jam the face, and delay that by over 100 K. RhO2 leaves as fast as its vapour pressure in the model allows at 375 to 650 °C in RPBE. That rate is an upper bound, and the pressure can be several powers of ten off, so any etching, onset or end of growth there is unsure. At 150 °C in rev-vdW-DF2; 175 °C in optB88-vdW the cycles don't settle, but swing, and their mean is given. Such swings need the model's uniform layer, and may not be real. Up to 400 °C the film is etched as RhO2 in only some functionals (400 °C in RPBE), so that may be their error. At 400 °C that gas's vapour pressure is about 1e-16 Pa in rev-vdW-DF2, 1e-21 Pa in r²SCAN+rVV10, 1e-17 Pa in optB88-vdW and 1e-4 Pa in RPBE. In rev-vdW-DF2 at 50 to 250 and 325 to 650 °C the cycles leave over 1.5 units of adsorbed oxide on each nm². It's crowded by its footprint, a rough rule on which the growth can depend strongly. Near or below the simulated amounts of O*, DFT's layers rebuild the face or react, so their saturation is unsure, and a real face may go on reacting.", "rev-vdW-DF2": 275.0, "r²SCAN+rVV10": 225.0, "optB88-vdW": 250.0, "RPBE": 0.0}, {"member": "Rh(EtCp)(cod)", "note": "With shared crowding, 0 K. The precursor's own deposition leaves 75 K of rev-vdW-DF2's window if its carbon can also become graphite with no barrier. At 300 °C rev-vdW-DF2 favours solid C after Rh(EtCp)(cod), by 0.72 eV an atom; and RhO2 after O3, by 0.99 eV an atom. The model keeps such atoms on top, for another dose to remove, so a real film may be less pure, or that solid. Its outcome depends on steps whose tops weren't found. In the model all sites are alike, and each fragment and top has the best place that was found, so on this face every site can act as the step's edge, and the terraces have no paths of their own. As the precursor lands, a ligand already lets go of much of its hold on the metal, so its binding includes that, and its first barriers aren't those of the whole molecule. Whether a search finds such a form is partly chance, and can make similar precursors' binding differ by over 2 eV. The precursor's carbon has no sink in the model's main runs, so any that stays shuts the face, and limits the growth by assumption. A lack of deposition by the precursor alone, or a window's upper end, is therefore no sign that it's stable. In the other limit, if its carbon can also become graphite with no barrier, which may be too easy, the precursor alone first goes on depositing at 275 °C in rev-vdW-DF2. Only bare C atoms and chains become graphite, so any other fragments can jam the face, and delay that by over 100 K. RhO2 leaves as fast as its vapour pressure in the model allows at 375 to 650 °C in RPBE. That rate is an upper bound, and the pressure can be several powers of ten off, so any etching, onset or end of growth there is unsure. At 200 °C in optB88-vdW the cycles don't settle, but swing, and their mean is given. Such swings need the model's uniform layer, and may not be real. Up to 400 °C the film is etched as RhO2 in only some functionals (375 to 400 °C in RPBE), so that may be their error. At 375 °C that gas's vapour pressure is about 1e-17 Pa in rev-vdW-DF2, 1e-23 Pa in r²SCAN+rVV10, 1e-18 Pa in optB88-vdW and 1e-5 Pa in RPBE. It's crowded by its footprint, a rough rule on which the growth can depend strongly. Near or below the simulated amounts of O*, DFT's layers rebuild the face or react, so their saturation is unsure, and a real face may go on reacting.", "rev-vdW-DF2": 225.0, "r²SCAN+rVV10": 225.0, "optB88-vdW": 225.0, "RPBE": 0.0}, {"member": "Rh(MeCp)(chd)", "note": "With shared crowding, 0 K. The precursor's own deposition leaves 100 K of rev-vdW-DF2's window if its carbon can also become graphite with no barrier. At 275 °C rev-vdW-DF2 favours solid C after Rh(MeCp)(chd), by 0.32 eV an atom; and RhO2 after O3, by 1.03 eV an atom. The model keeps such atoms on top, for another dose to remove, so a real film may be less pure, or that solid. In the model all sites are alike, and each fragment and top has the best place that was found, so on this face every site can act as the step's edge, and the terraces have no paths of their own. As the precursor lands, a ligand already lets go of much of its hold on the metal, so its binding includes that, and its first barriers aren't those of the whole molecule. Whether a search finds such a form is partly chance, and can make similar precursors' binding differ by over 2 eV. The precursor's carbon has no sink in the model's main runs, so any that stays shuts the face, and limits the growth by assumption. A lack of deposition by the precursor alone, or a window's upper end, is therefore no sign that it's stable. In the other limit, if its carbon can also become graphite with no barrier, which may be too easy, the precursor alone first goes on depositing at 100 °C in rev-vdW-DF2. Only bare C atoms and chains become graphite, so any other fragments can jam the face, and delay that by over 100 K. RhO2 leaves as fast as its vapour pressure in the model allows at 375 to 650 °C in RPBE. That rate is an upper bound, and the pressure can be several powers of ten off, so any etching, onset or end of growth there is unsure. Growth counts as self-limited at 275 to 300 and 375 to 550 °C in optB88-vdW, though it's unlimited at a lower temperature. Only thresholds tell the two apart, so it may still rise in step with the dose. Growth counts as self-limited at 375 to 450 °C in rev-vdW-DF2, but may not be saturated, since at up to 100 K less the deposit rises steeply with a longer dose. At 250 °C in RPBE the cycles don't settle, but swing, and their mean is given. Such swings need the model's uniform layer, and may not be real. Up to 400 °C the film is etched as RhO2 in only some functionals (375 to 400 °C in RPBE), so that may be their error. At 375 °C that gas's vapour pressure is about 1e-17 Pa in rev-vdW-DF2, 1e-23 Pa in r²SCAN+rVV10, 1e-18 Pa in optB88-vdW and 1e-5 Pa in RPBE. In rev-vdW-DF2 at 50 to 250 and 325 to 650 °C the cycles leave over 1.5 units of adsorbed oxide on each nm². It's crowded by its footprint, a rough rule on which the growth can depend strongly. Near or below the simulated amounts of O*, DFT's layers rebuild the face or react, so their saturation is unsure, and a real face may go on reacting.", "rev-vdW-DF2": 250.0, "r²SCAN+rVV10": 225.0, "optB88-vdW": 100.0, "RPBE": 0.0}, {"member": "Rh(acac)(CO)2", "note": "With shared crowding, 25 K. The precursor's own deposition leaves 50 K of rev-vdW-DF2's window if its carbon can also become graphite with no barrier. At 250 °C rev-vdW-DF2 favours solid C after Rh(acac)(CO)2, by 1.07 eV an atom; and RhO2 after O3, by 1.06 eV an atom. The model keeps such atoms on top, for another dose to remove, so a real film may be less pure, or that solid. In the model all sites are alike, and each fragment and top has the best place that was found, so on this face every site can act as the step's edge, and the terraces have no paths of their own. As the precursor lands, a ligand already lets go of much of its hold on the metal, so its binding includes that, and its first barriers aren't those of the whole molecule. Whether a search finds such a form is partly chance, and can make similar precursors' binding differ by over 2 eV. The precursor's carbon has no sink in the model's main runs, so any that stays shuts the face, and limits the growth by assumption. A lack of deposition by the precursor alone, or a window's upper end, is therefore no sign that it's stable. Only bare C atoms and chains become graphite, so any other fragments can jam the face, and delay that by over 100 K. RhO2 leaves as fast as its vapour pressure in the model allows at 375 to 650 °C in RPBE. That rate is an upper bound, and the pressure can be several powers of ten off, so any etching, onset or end of growth there is unsure. In rev-vdW-DF2 at 50 to 200 and 325 to 650 °C the cycles leave over 1.5 units of adsorbed oxide on each nm². It's crowded by its footprint, a rough rule on which the growth can depend strongly. Near or below the simulated amounts of C* and O*, DFT's layers rebuild the face or react, so their saturation is unsure, and a real face may go on reacting.", "rev-vdW-DF2": 350.0, "r²SCAN+rVV10": 275.0, "optB88-vdW": 350.0, "RPBE": 350.0}, {"member": "Rh(acac)(cod)", "note": "With shared crowding, 0 K. At 275 °C rev-vdW-DF2 favours solid C after Rh(acac)(cod), by 0.95 eV an atom; and RhO2 after O3, by 1.03 eV an atom. The model keeps such atoms on top, for another dose to remove, so a real film may be less pure, or that solid. In the model all sites are alike, and each fragment and top has the best place that was found, so on this face every site can act as the step's edge, and the terraces have no paths of their own. As the precursor lands, a ligand already lets go of much of its hold on the metal, so its binding includes that, and its first barriers aren't those of the whole molecule. Whether a search finds such a form is partly chance, and can make similar precursors' binding differ by over 2 eV. The precursor's carbon has no sink in the model's main runs, so any that stays shuts the face, and limits the growth by assumption. A lack of deposition by the precursor alone, or a window's upper end, is therefore no sign that it's stable. In the other limit, if its carbon can also become graphite with no barrier, which may be too easy, the precursor alone first goes on depositing at 275 °C in rev-vdW-DF2. Only bare C atoms and chains become graphite, so any other fragments can jam the face, and delay that by over 100 K. RhO2 leaves as fast as its vapour pressure in the model allows at 375 to 650 °C in RPBE. That rate is an upper bound, and the pressure can be several powers of ten off, so any etching, onset or end of growth there is unsure. At 175 °C in r²SCAN+rVV10 the cycles don't settle, but swing, and their mean is given. Such swings need the model's uniform layer, and may not be real. Up to 400 °C the film is etched as RhO2 in only some functionals (400 °C in RPBE), so that may be their error. At 400 °C that gas's vapour pressure is about 1e-16 Pa in rev-vdW-DF2, 1e-21 Pa in r²SCAN+rVV10, 1e-17 Pa in optB88-vdW and 1e-4 Pa in RPBE. In rev-vdW-DF2 at 50 to 225 and 325 to 650 °C the cycles leave over 1.5 units of adsorbed oxide on each nm². It's crowded by its footprint, a rough rule on which the growth can depend strongly. Near or below the simulated amounts of O*, DFT's layers rebuild the face or react, so their saturation is unsure, and a real face may go on reacting.", "rev-vdW-DF2": 275.0, "r²SCAN+rVV10": 250.0, "optB88-vdW": 275.0}, {"member": "Rh(acac)3", "note": "With shared crowding, 0 K. At 250 °C rev-vdW-DF2 favours solid C after Rh(acac)3, by 0.64 eV an atom; and RhO2 after O3, by 1.06 eV an atom. The model keeps such atoms on top, for another dose to remove, so a real film may be less pure, or that solid. In the model all sites are alike, and each fragment and top has the best place that was found, so on this face every site can act as the step's edge, and the terraces have no paths of their own. The precursor's carbon has no sink in the model's main runs, so any that stays shuts the face, and limits the growth by assumption. A lack of deposition by the precursor alone, or a window's upper end, is therefore no sign that it's stable. In the other limit, if its carbon can also become graphite with no barrier, which may be too easy, the precursor alone first goes on depositing at 200 °C in rev-vdW-DF2. Only bare C atoms and chains become graphite, so any other fragments can jam the face, and delay that by over 100 K. RhO2 leaves as fast as its vapour pressure in the model allows at 375 to 650 °C in RPBE. That rate is an upper bound, and the pressure can be several powers of ten off, so any etching, onset or end of growth there is unsure. At 150 °C in r²SCAN+rVV10 the cycles don't settle, but swing, and their mean is given. Such swings need the model's uniform layer, and may not be real. Up to 400 °C the film is etched as RhO2 in only some functionals (375 to 400 °C in RPBE), so that may be their error. At 375 °C that gas's vapour pressure is about 1e-17 Pa in rev-vdW-DF2, 1e-23 Pa in r²SCAN+rVV10, 1e-18 Pa in optB88-vdW and 1e-5 Pa in RPBE. In rev-vdW-DF2 at 50 to 225 and 325 to 650 °C the cycles leave over 1.5 units of adsorbed oxide on each nm². It's crowded by its footprint, a rough rule on which the growth can depend strongly. Near or below the simulated amounts of C* and O*, DFT's layers rebuild the face or react, so their saturation is unsure, and a real face may go on reacting.", "rev-vdW-DF2": 325.0, "r²SCAN+rVV10": 250.0, "optB88-vdW": 325.0, "RPBE": 0.0}, {"member": "Rh(cod)Cp", "note": "With shared crowding, 25 K. The precursor's own deposition leaves 100 K of rev-vdW-DF2's window if its carbon can also become graphite with no barrier. At 300 °C rev-vdW-DF2 favours solid C after Rh(cod)Cp, by 0.77 eV an atom; and RhO2 after O3, by 0.99 eV an atom. The model keeps such atoms on top, for another dose to remove, so a real film may be less pure, or that solid. In the model all sites are alike, and each fragment and top has the best place that was found, so on this face every site can act as the step's edge, and the terraces have no paths of their own. As the precursor lands, a ligand already lets go of much of its hold on the metal, so its binding includes that, and its first barriers aren't those of the whole molecule. Whether a search finds such a form is partly chance, and can make similar precursors' binding differ by over 2 eV. The precursor's carbon has no sink in the model's main runs, so any that stays shuts the face, and limits the growth by assumption. A lack of deposition by the precursor alone, or a window's upper end, is therefore no sign that it's stable. In the other limit, if its carbon can also become graphite with no barrier, which may be too easy, the precursor alone first goes on depositing at 300 °C in rev-vdW-DF2. Only bare C atoms and chains become graphite, so any other fragments can jam the face, and delay that by over 100 K. RhO2 leaves as fast as its vapour pressure in the model allows at 375 to 650 °C in RPBE. That rate is an upper bound, and the pressure can be several powers of ten off, so any etching, onset or end of growth there is unsure. At 200 °C in r²SCAN+rVV10 the cycles don't settle, but swing, and their mean is given. Such swings need the model's uniform layer, and may not be real. Up to 400 °C the film is etched as RhO2 in only some functionals (375 to 400 °C in RPBE), so that may be their error. At 375 °C that gas's vapour pressure is about 1e-17 Pa in rev-vdW-DF2, 1e-23 Pa in r²SCAN+rVV10, 1e-18 Pa in optB88-vdW and 1e-5 Pa in RPBE. It's crowded by its footprint, a rough rule on which the growth can depend strongly. Near or below the simulated amounts of O*, DFT's layers rebuild the face or react, so their saturation is unsure, and a real face may go on reacting.", "rev-vdW-DF2": 225.0, "r²SCAN+rVV10": 225.0, "optB88-vdW": 225.0, "RPBE": 0.0}, {"member": "Rh(hfac)(CO)2", "note": "In the model all sites are alike, and each fragment and top has the best place that was found, so on this face every site can act as the step's edge, and the terraces have no paths of their own. As the precursor lands, a ligand already lets go of much of its hold on the metal, so its binding includes that, and its first barriers aren't those of the whole molecule. Whether a search finds such a form is partly chance, and can make similar precursors' binding differ by over 2 eV. The precursor's carbon has no sink in the model's main runs, so any that stays shuts the face, and limits the growth by assumption. A lack of deposition by the precursor alone, or a window's upper end, is therefore no sign that it's stable. In the other limit, if its carbon can also become graphite with no barrier, which may be too easy, the precursor alone still stops up to 650 °C in rev-vdW-DF2. Other residues, or fragments that don't reach bare C, can still shut the face, so that is no sign of stability either. RhO2 leaves as fast as its vapour pressure in the model allows at 375 to 650 °C in RPBE. That rate is an upper bound, and the pressure can be several powers of ten off, so any etching, onset or end of growth there is unsure. Up to 400 °C the film is etched as RhO2 in only some functionals (375 to 400 °C in RPBE), so that may be their error. At 375 °C that gas's vapour pressure is about 1e-17 Pa in rev-vdW-DF2, 1e-23 Pa in r²SCAN+rVV10, 1e-18 Pa in optB88-vdW and 1e-5 Pa in RPBE. It's crowded by its footprint, a rough rule on which the growth can depend strongly. Near or below the simulated amounts of O*, DFT's layers rebuild the face or react, so their saturation is unsure, and a real face may go on reacting.", "rev-vdW-DF2": 0.0, "r²SCAN+rVV10": 0.0, "optB88-vdW": 0.0, "RPBE": 0.0}, {"member": "RhCp(CO)2", "note": "With shared crowding, 50 K. The precursor's own deposition leaves 175 K of rev-vdW-DF2's window if its carbon can also become graphite with no barrier. At 300 °C rev-vdW-DF2 favours solid C after RhCp(CO)2, by 1.30 eV an atom; and RhO2 after O3, by 0.99 eV an atom. The model keeps such atoms on top, for another dose to remove, so a real film may be less pure, or that solid. In the model all sites are alike, and each fragment and top has the best place that was found, so on this face every site can act as the step's edge, and the terraces have no paths of their own. As the precursor lands, a ligand already lets go of much of its hold on the metal, so its binding includes that, and its first barriers aren't those of the whole molecule. Whether a search finds such a form is partly chance, and can make similar precursors' binding differ by over 2 eV. The precursor's carbon has no sink in the model's main runs, so any that stays shuts the face, and limits the growth by assumption. A lack of deposition by the precursor alone, or a window's upper end, is therefore no sign that it's stable. In the other limit, if its carbon can also become graphite with no barrier, which may be too easy, the precursor alone first goes on depositing at 350 °C in rev-vdW-DF2. Only bare C atoms and chains become graphite, so any other fragments can jam the face, and delay that by over 100 K. RhO2 leaves as fast as its vapour pressure in the model allows at 375 to 650 °C in RPBE. That rate is an upper bound, and the pressure can be several powers of ten off, so any etching, onset or end of growth there is unsure. In rev-vdW-DF2 at 50 to 225 and 325 to 650 °C the cycles leave over 1.5 units of adsorbed oxide on each nm². It's crowded by its footprint, a rough rule on which the growth can depend strongly. Near or below the simulated amounts of O*, DFT's layers rebuild the face or react, so their saturation is unsure, and a real face may go on reacting.", "rev-vdW-DF2": 250.0, "r²SCAN+rVV10": 225.0, "optB88-vdW": 250.0, "RPBE": 200.0}, {"member": "[RhCl(CO)2]2", "note": "At 200 °C rev-vdW-DF2 favours solid RhO2 after O3, by 1.16 eV an atom. The model keeps such atoms on top, for another dose to remove, so a real film may be less pure, or that solid. In the model all sites are alike, and each fragment and top has the best place that was found, so on this face every site can act as the step's edge, and the terraces have no paths of their own. The precursor's carbon has no sink in the model's main runs, so any that stays shuts the face, and limits the growth by assumption. A lack of deposition by the precursor alone, or a window's upper end, is therefore no sign that it's stable. In the other limit, if its carbon can also become graphite with no barrier, which may be too easy, the precursor alone first goes on depositing at 175 °C in rev-vdW-DF2. Only bare C atoms and chains become graphite, so any other fragments can jam the face, and delay that by over 100 K. RhCl3 (which is assumed to be as volatile as RhI3) or RhO2 leaves as fast as its vapour pressure in the model allows at 475 to 575 °C in rev-vdW-DF2; 550 to 650 °C in r²SCAN+rVV10; 525 to 650 °C in optB88-vdW; 375 to 650 °C in RPBE. That rate is an upper bound, and the pressure can be several powers of ten off, so any etching, onset or end of growth there is unsure. At 200 °C in rev-vdW-DF2; 200 to 225 °C in r²SCAN+rVV10 the face grows under a layer of RhCl3*, whose volatility is assumed and whose size is rough, so that growth may be false. In rev-vdW-DF2 at 225 and 325 to 650 °C the cycles leave over 1.5 units of adsorbed oxide on each nm². It's crowded by its footprint, a rough rule on which the growth can depend strongly. Near or below the simulated amounts of O*, DFT's layers rebuild the face or react, so their saturation is unsure, and a real face may go on reacting.", "r²SCAN+rVV10": 50.0, "optB88-vdW": 0.0, "RPBE": 0.0}, {"member": "[RhCl(PF3)2]2", "note": "In the model all sites are alike, and each fragment and top has the best place that was found, so on this face every site can act as the step's edge, and the terraces have no paths of their own. RhCl3 (which is assumed to be as volatile as RhI3) or RhO2 leaves as fast as its vapour pressure in the model allows at 550 to 625 °C in r²SCAN+rVV10; 525 to 550 °C in optB88-vdW; 375 to 650 °C in RPBE. That rate is an upper bound, and the pressure can be several powers of ten off, so any etching, onset or end of growth there is unsure. Up to 400 °C the film is etched as RhO2 in only some functionals (375 to 400 °C in RPBE), so that may be their error. At 375 °C that gas's vapour pressure is about 1e-17 Pa in rev-vdW-DF2, 1e-23 Pa in r²SCAN+rVV10, 1e-18 Pa in optB88-vdW and 1e-5 Pa in RPBE. In rev-vdW-DF2 at 325 to 650 °C the cycles leave over 1.5 units of adsorbed oxide on each nm². It's crowded by its footprint, a rough rule on which the growth can depend strongly. Near or below the simulated amounts of O*, DFT's layers rebuild the face or react, so their saturation is unsure, and a real face may go on reacting.", "rev-vdW-DF2": 0.0, "r²SCAN+rVV10": 0.0, "optB88-vdW": 0.0, "RPBE": 0.0}]}]}